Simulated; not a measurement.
{"series": "Thermal ALD on Ru(0001) with N2O", "what_changes": "the metal's precursor", "about": "These values are gathered from the members' own records, and the series may have further members that aren't given here. A pair of members is compared in the methods that have both. The methods disagree on it if two put it in opposite orders, each by more than any stated margin, and it's otherwise too close to tell if one is within that margin. Signs are counted likewise. A percentage is null where the mean size is within the margin. Agreement between methods doesn't show that they're right.", "quantities": [{"quantity": "the lowest temperature at which the film grows, limited or not, in K", "methods_and_checks": ["Our own mean-field simulations of thermal ALD on one face of the film, every 25 °C from 50 to 650 °C, with rate constants from plane-wave DFT: rev-vdW-DF2's structures and vibrations, and each functional's single points. Doses are 10 Pa of the precursor for 2 s and 100 Pa of each co-reactant for 10 s. optB88-vdW is close kin to rev-vdW-DF2, and RPBE has no dispersion, which can give a molecule a false barrier to landing. The model has only the film's own surface and buries free carbon only where a quantity says so, so it can miss the decomposition that ends a real window. It assumes that by-products never return, so that an uphill cycle can run, that a dose of Si or B limits itself, and that just one layer of a compound film can react in a cycle, and mixes freely. It also assumes that H and a co-reactant's own species don't crowd the precursor's, though in DFT's layers they do. Many windows rest on that, so a note gives rev-vdW-DF2's value with shared crowding where it differs. Each cycle has its own list of steps, whose choice can change a carbon-bearing precursor's growth hundreds of times, and decide whether there is any. A full layer can jam, since a step's products need their whole size in it, which can give a false lack of growth. Growth can be very sensitive to those sizes: making one residue 7% smaller cut one cycle's a hundredfold, and giving fragments that differ only in H their own sizes, in place of one, moved some onsets by over 200 K, in several functionals alike. Growth counts as the film's where it's near its composition, the precursor doesn't go on depositing with its residues, and no one foreign solid stays favoured, with over one atom a nm² of its foreign elements on the face, through all the doses (in unlimited growth, the precursor's) of the last cycle, or of most of the last ones where they swing. One usually is after some dose, so a real film may be impure. Growth doesn't count as self-limited where a longer dose of the precursor, or of a co-reactant with Al or Zn, was found to raise the deposit steeply, to several layers. All four functionals put every checked deposition from a halide, a carbonyl or RuO4 too far uphill, by about half of its enthalpy's mean size, so a lack of growth, or etching, may be false even where they agree. This model missed our pass mark against published processes (70% of each outcome right, and temperatures within 50 K, better than guessing their median and 75% in order). So did an earlier version, whose cases guided its changes. It ran at its own doses, on flat faces, and is fitted to no case, but wasn't built blind to any. Growth counted, self-limited or not, at any temperature that the paper tried, unless one foreign solid stayed favoured. The figures are rev-vdW-DF2's. Its new cases are too few for a pass. Of 6 processes that grew the metal, it grew it in 3, but all of those are just old cases with one more dose. In 6 that grew an oxide or a nitride, it grew no metal, but nothing else either. For 7 precursors, its temperatures of decomposition were a mean 219 K from the published ones (42% of the absolute temperature; +162 K with its sign), or 120 K (23%; +40 K) if their carbon can become graphite, against 85 K for guessing their median. Many of the published ones are only upper bounds, and one is disputed. On the old cases, which are no test of the changes, it grew the metal in 19 of the 24 that did (RPBE in 4, and rev-vdW-DF2 in 2 if every adsorbate crowds every other), and wrongly in 3 of the 11 that didn't. It was off by 78 K (16%; +58 K) in 18 lowest reported temperatures of growth, against 47 K for guessing, and by 267 K (50%; +255 K) in 8 of decomposition, or 126 K (24%; +37 K) with graphite, against 86 K. Temperatures outside 50 to 650 °C count as those ends, and without graphite 9 of the 15 precursors didn't decompose below 650 °C. Most of the processes that grew the metal burn the ligands of Ru, Rh or Ir, and none confirms the model's growth from a chloride, or of a silicide or an aluminide. The model also missed our pass mark on published processes for Co, Cu, Ni, Pt, W and four nitrides, with no silicide or aluminide among them. They were listed beforehand, but the model was then changed after runs on closely related cycles, and a few weren't calculated. In rev-vdW-DF2 it grew the metal in 13 of 15 that did (7 if every adsorbate crowds every other, and 4 in RPBE), though two of those were only a Cu precursor's own decomposition. The count stayed at 13 until more of nitrogen's steps were added, which made it 14, but that came after these results had been seen, so the gain is no test. It grew the metal in just 2 of 12 more that had been set aside as poorer tests. It grew a conducting nitride in 2 of 10 that did, and only from 450 °C. Of 28 that gave an oxide, another nitride or nothing, it wrongly grew the conductor in 11 (4 with that crowding), and nothing in 14. With O₂ or O₃ as the only co-reactant, all 12 processes of Co, Cu, Ni and W really gave oxides, but it gave the metal in 7. It was off by a mean 122 K (23% of the absolute temperature; +89 K with its sign) in 11 lowest reported temperatures of growth, most of all on the nitrides, against 79 K for guessing their median. In 11 temperatures of decomposition, many only bounds and none on Cu or Ni, it was off by 264 K (51%; +264 K), or 135 K (26%; +84 K) with graphite, against 66 K. Those figures count as 650 °C the 2 that didn't grow below that, and the 7 that didn't decompose (1 with graphite)."], "members": [{"member": "Ru(C2H5)Cp(CO)2", "note": "With shared crowding, none. How much of it would form wasn't calculated. At 375 °C rev-vdW-DF2 favours solid C after Ru(C2H5)Cp(CO)2, by 0.86 eV an atom; and RuO2 after N2O, by 0.05 eV an atom. The model keeps such atoms on top, for another dose to remove, so a real film may be less pure, or that solid. The precursor's carbon has no sink in the model's main runs, so any that stays shuts the face, and limits the growth by assumption. A lack of deposition by the precursor alone, or a window's upper end, is therefore no sign that it's stable. In the other limit, if its carbon can also become graphite with no barrier, which may be too easy, the precursor alone first goes on depositing at 375 °C in rev-vdW-DF2. Only bare C atoms and chains become graphite, so any other fragments can jam the face, and delay that by over 100 K. At 300 to 325 °C in rev-vdW-DF2; 325 to 350 °C in r²SCAN+rVV10; 300 to 325 °C in optB88-vdW the cycles don't settle, but swing, and their mean is given. Such swings need the model's uniform layer, and may not be real.", "r²SCAN+rVV10": 648.0, "optB88-vdW": 623.0, "RPBE": 648.0}, {"member": "Ru(C6H6)(chd)", "note": "None up to 923 K in RPBE. With shared crowding, none. The cycles already deposit from 523 K in rev-vdW-DF2 (solid C), 548 K in r²SCAN+rVV10 (solid C) and 548 K in optB88-vdW (solid C), and only the favouring of that solid keeps this from counting. How much of it would form wasn't calculated. At 375 °C rev-vdW-DF2 favours solid C after Ru(C6H6)(chd), by 0.61 eV an atom; and RuO2 after N2O, by 0.05 eV an atom. The model keeps such atoms on top, for another dose to remove, so a real film may be less pure, or that solid. The precursor's carbon has no sink in the model's main runs, so any that stays shuts the face, and limits the growth by assumption. A lack of deposition by the precursor alone, or a window's upper end, is therefore no sign that it's stable. In the other limit, if its carbon can also become graphite with no barrier, which may be too easy, the precursor alone first goes on depositing at 50 °C in rev-vdW-DF2. Only bare C atoms and chains become graphite, so any other fragments can jam the face, and delay that by over 100 K.", "r²SCAN+rVV10": 623.0}, {"member": "Ru(C6H6)(tmm)", "note": "None up to 923 K in RPBE. With shared crowding, none. The cycles already deposit from 523 K in rev-vdW-DF2 (solid C), 548 K in r²SCAN+rVV10 (solid C) and 548 K in optB88-vdW (solid C), and only the favouring of that solid keeps this from counting. How much of it would form wasn't calculated. At 350 °C rev-vdW-DF2 favours solid C after Ru(C6H6)(tmm), by 0.69 eV an atom; and RuO2 after N2O, by 0.03 eV an atom. The model keeps such atoms on top, for another dose to remove, so a real film may be less pure, or that solid. The precursor's carbon has no sink in the model's main runs, so any that stays shuts the face, and limits the growth by assumption. A lack of deposition by the precursor alone, or a window's upper end, is therefore no sign that it's stable. In the other limit, if its carbon can also become graphite with no barrier, which may be too easy, the precursor alone first goes on depositing at 275 °C in rev-vdW-DF2. Only bare C atoms and chains become graphite, so any other fragments can jam the face, and delay that by over 100 K.", "rev-vdW-DF2": 573.0, "r²SCAN+rVV10": 623.0}, {"member": "Ru(CH2CHCH2)2(cod)", "note": "None up to 923 K in RPBE. With shared crowding, none. How much of it would form wasn't calculated. At 375 °C rev-vdW-DF2 favours solid C after Ru(CH2CHCH2)2(cod), by 0.53 eV an atom; and RuO2 after N2O, by 0.06 eV an atom. The model keeps such atoms on top, for another dose to remove, so a real film may be less pure, or that solid. The precursor's carbon has no sink in the model's main runs, so any that stays shuts the face, and limits the growth by assumption. A lack of deposition by the precursor alone, or a window's upper end, is therefore no sign that it's stable. In the other limit, if its carbon can also become graphite with no barrier, which may be too easy, the precursor alone first goes on depositing at 350 °C in rev-vdW-DF2. Only bare C atoms and chains become graphite, so any other fragments can jam the face, and delay that by over 100 K. At 375 °C in optB88-vdW the cycles don't settle, but swing, and their mean is given. Such swings need the model's uniform layer, and may not be real.", "r²SCAN+rVV10": 623.0, "optB88-vdW": 673.0}, {"member": "Ru(CH2CHCHCH2)(CO)3", "note": "With shared crowding, none. The cycles already deposit from 548 K in rev-vdW-DF2 (solid C), 573 K in r²SCAN+rVV10 (solid C), 548 K in optB88-vdW (solid C) and 623 K in RPBE (solid C), and only the favouring of that solid keeps this from counting. How much of it would form wasn't calculated. At 350 °C rev-vdW-DF2 favours solid C after Ru(CH2CHCHCH2)(CO)3, by 0.97 eV an atom; and RuO2 after N2O, by 0.04 eV an atom. The model keeps such atoms on top, for another dose to remove, so a real film may be less pure, or that solid. As the precursor lands, a ligand already lets go of much of its hold on the metal, so its binding includes that, and its first barriers aren't those of the whole molecule. Whether a search finds such a form is partly chance, and can make similar precursors' binding differ by over 2 eV. The precursor's carbon has no sink in the model's main runs, so any that stays shuts the face, and limits the growth by assumption. A lack of deposition by the precursor alone, or a window's upper end, is therefore no sign that it's stable. In the other limit, if its carbon can also become graphite with no barrier, which may be too easy, the precursor alone first goes on depositing at 250 °C in rev-vdW-DF2. Only bare C atoms and chains become graphite, so any other fragments can jam the face, and delay that by over 100 K.", "rev-vdW-DF2": 573.0, "r²SCAN+rVV10": 623.0, "RPBE": 723.0}, {"member": "Ru(CH2CHCHCH2)(PhEt)", "note": "With shared crowding, none. How much of it would form wasn't calculated. At 375 °C rev-vdW-DF2 favours solid C after Ru(CH2CHCHCH2)(PhEt), by 0.78 eV an atom; and RuO2 after N2O, by 0.05 eV an atom. The model keeps such atoms on top, for another dose to remove, so a real film may be less pure, or that solid. As the precursor lands, a ligand already lets go of much of its hold on the metal, so its binding includes that, and its first barriers aren't those of the whole molecule. Whether a search finds such a form is partly chance, and can make similar precursors' binding differ by over 2 eV. The precursor's carbon has no sink in the model's main runs, so any that stays shuts the face, and limits the growth by assumption. A lack of deposition by the precursor alone, or a window's upper end, is therefore no sign that it's stable. In the other limit, if its carbon can also become graphite with no barrier, which may be too easy, the precursor alone first goes on depositing at 200 °C in rev-vdW-DF2. Only bare C atoms and chains become graphite, so any other fragments can jam the face, and delay that by over 100 K. At 250 °C in rev-vdW-DF2 the cycles don't settle, but swing, and their mean is given. Such swings need the model's uniform layer, and may not be real.", "r²SCAN+rVV10": 623.0, "RPBE": 648.0}, {"member": "Ru(CH3)Cp(CO)2", "note": "With shared crowding, none. How much of it would form wasn't calculated. At 375 °C rev-vdW-DF2 favours solid C after Ru(CH3)Cp(CO)2, by 0.93 eV an atom; and RuO2 after N2O, by 0.05 eV an atom. The model keeps such atoms on top, for another dose to remove, so a real film may be less pure, or that solid. The precursor's carbon has no sink in the model's main runs, so any that stays shuts the face, and limits the growth by assumption. A lack of deposition by the precursor alone, or a window's upper end, is therefore no sign that it's stable. In the other limit, if its carbon can also become graphite with no barrier, which may be too easy, the precursor alone first goes on depositing at 400 °C in rev-vdW-DF2. Only bare C atoms and chains become graphite, so any other fragments can jam the face, and delay that by over 100 K. At 300 °C in rev-vdW-DF2; 325 to 350 °C in r²SCAN+rVV10; 300 °C in optB88-vdW the cycles don't settle, but swing, and their mean is given. Such swings need the model's uniform layer, and may not be real.", "rev-vdW-DF2": 623.0, "r²SCAN+rVV10": 648.0, "optB88-vdW": 648.0, "RPBE": 673.0}, {"member": "Ru(CO)5", "note": "Perhaps lower in rev-vdW-DF2, optB88-vdW and RPBE. The precursor's carbon has no sink in the model's main runs, so any that stays shuts the face, and limits the growth by assumption. A lack of deposition by the precursor alone, or a window's upper end, is therefore no sign that it's stable. In the other limit, if its carbon can also become graphite with no barrier, which may be too easy, the precursor alone first goes on depositing at 75 °C in rev-vdW-DF2. Only bare C atoms and chains become graphite, so any other fragments can jam the face, and delay that by over 100 K. Growth counts as self-limited at 125 °C in r²SCAN+rVV10, though it's unlimited at a lower temperature. Only thresholds tell the two apart, so it may still rise in step with the dose."}, {"member": "Ru(EtCp)(dmpd)", "note": "None up to 923 K in RPBE. With shared crowding, none. How much of it would form wasn't calculated. At 375 °C rev-vdW-DF2 favours solid C after Ru(EtCp)(dmpd), by 0.74 eV an atom; and RuO2 after N2O, by 0.05 eV an atom. The model keeps such atoms on top, for another dose to remove, so a real film may be less pure, or that solid. The precursor's carbon has no sink in the model's main runs, so any that stays shuts the face, and limits the growth by assumption. A lack of deposition by the precursor alone, or a window's upper end, is therefore no sign that it's stable. In the other limit, if its carbon can also become graphite with no barrier, which may be too easy, the precursor alone first goes on depositing at 250 °C in rev-vdW-DF2. Only bare C atoms and chains become graphite, so any other fragments can jam the face, and delay that by over 100 K. At 300 to 325 °C in r²SCAN+rVV10 the cycles don't settle, but swing, and their mean is given. Such swings need the model's uniform layer, and may not be real.", "r²SCAN+rVV10": 648.0}, {"member": "Ru(EtCp)2", "note": "None up to 923 K in RPBE. With shared crowding, none. How much of it would form wasn't calculated. At 375 °C rev-vdW-DF2 favours solid C after Ru(EtCp)2, by 0.63 eV an atom; and RuO2 after N2O, by 0.05 eV an atom. The model keeps such atoms on top, for another dose to remove, so a real film may be less pure, or that solid. The precursor's carbon has no sink in the model's main runs, so any that stays shuts the face, and limits the growth by assumption. A lack of deposition by the precursor alone, or a window's upper end, is therefore no sign that it's stable. In the other limit, if its carbon can also become graphite with no barrier, which may be too easy, the precursor alone first goes on depositing at 250 °C in rev-vdW-DF2. Only bare C atoms and chains become graphite, so any other fragments can jam the face, and delay that by over 100 K.", "r²SCAN+rVV10": 623.0}, {"member": "Ru(Me-amd)2(CO)2", "note": "None up to 923 K in RPBE. With shared crowding, none. The cycles already deposit from 473 K in rev-vdW-DF2 (solid C), 498 K in r²SCAN+rVV10 (solid C) and 448 K in optB88-vdW (solid C), and only the favouring of that solid keeps this from counting. How much of it would form wasn't calculated. At 350 °C rev-vdW-DF2 favours solid C after Ru(Me-amd)2(CO)2, by 0.99 eV an atom; and RuO2 after N2O, by 0.04 eV an atom. The model keeps such atoms on top, for another dose to remove, so a real film may be less pure, or that solid. As the precursor lands, a ligand already lets go of much of its hold on the metal, so its binding includes that, and its first barriers aren't those of the whole molecule. Whether a search finds such a form is partly chance, and can make similar precursors' binding differ by over 2 eV. The precursor's carbon has no sink in the model's main runs, so any that stays shuts the face, and limits the growth by assumption. A lack of deposition by the precursor alone, or a window's upper end, is therefore no sign that it's stable. Only bare C atoms and chains become graphite, so any other fragments can jam the face, and delay that by over 100 K.", "rev-vdW-DF2": 573.0, "optB88-vdW": 573.0}, {"member": "Ru(MeCp)2", "note": "None up to 923 K in RPBE. With shared crowding, none. How much of it would form wasn't calculated. At 375 °C rev-vdW-DF2 favours solid C after Ru(MeCp)2, by 0.73 eV an atom; and RuO2 after N2O, by 0.05 eV an atom. The model keeps such atoms on top, for another dose to remove, so a real film may be less pure, or that solid. The precursor's carbon has no sink in the model's main runs, so any that stays shuts the face, and limits the growth by assumption. A lack of deposition by the precursor alone, or a window's upper end, is therefore no sign that it's stable. In the other limit, if its carbon can also become graphite with no barrier, which may be too easy, the precursor alone first goes on depositing at 375 °C in rev-vdW-DF2. Only bare C atoms and chains become graphite, so any other fragments can jam the face, and delay that by over 100 K.", "r²SCAN+rVV10": 623.0}, {"member": "Ru(PF3)5", "note": "None up to 923 K in rev-vdW-DF2 and RPBE.", "r²SCAN+rVV10": 548.0, "optB88-vdW": 523.0}, {"member": "Ru(PhEt)(chd)", "note": "None up to 923 K in RPBE. With shared crowding, none. How much of it would form wasn't calculated. At 375 °C rev-vdW-DF2 favours solid C after Ru(PhEt)(chd), by 0.71 eV an atom; and RuO2 after N2O, by 0.05 eV an atom. The model keeps such atoms on top, for another dose to remove, so a real film may be less pure, or that solid. The precursor's carbon has no sink in the model's main runs, so any that stays shuts the face, and limits the growth by assumption. A lack of deposition by the precursor alone, or a window's upper end, is therefore no sign that it's stable. In the other limit, if its carbon can also become graphite with no barrier, which may be too easy, the precursor alone first goes on depositing at 225 °C in rev-vdW-DF2. Only bare C atoms and chains become graphite, so any other fragments can jam the face, and delay that by over 100 K. At 325 °C in r²SCAN+rVV10 the cycles don't settle, but swing, and their mean is given. Such swings need the model's uniform layer, and may not be real.", "r²SCAN+rVV10": 648.0, "optB88-vdW": 623.0}, {"member": "Ru(acac)2(CO)2", "note": "None up to 923 K in RPBE. With shared crowding, none. The cycles already deposit from 473 K in rev-vdW-DF2 (solid C), 498 K in r²SCAN+rVV10 (solid C) and 473 K in optB88-vdW (solid C), and only the favouring of that solid keeps this from counting. How much of it would form wasn't calculated. At 350 °C rev-vdW-DF2 favours solid C after Ru(acac)2(CO)2, by 0.90 eV an atom; and RuO2 after N2O, by 0.04 eV an atom. The model keeps such atoms on top, for another dose to remove, so a real film may be less pure, or that solid. The precursor's carbon has no sink in the model's main runs, so any that stays shuts the face, and limits the growth by assumption. A lack of deposition by the precursor alone, or a window's upper end, is therefore no sign that it's stable. Only bare C atoms and chains become graphite, so any other fragments can jam the face, and delay that by over 100 K.", "rev-vdW-DF2": 573.0, "optB88-vdW": 573.0}, {"member": "Ru(acac)3", "note": "None up to 923 K in RPBE. With shared crowding, none. The cycles already deposit from 473 K in rev-vdW-DF2 (solid C), 498 K in r²SCAN+rVV10 (solid C) and 473 K in optB88-vdW (solid C), and only the favouring of that solid keeps this from counting. How much of it would form wasn't calculated. At 350 °C rev-vdW-DF2 favours solid C after Ru(acac)3, by 0.81 eV an atom; and RuO2 after N2O, by 0.04 eV an atom. The model keeps such atoms on top, for another dose to remove, so a real film may be less pure, or that solid. The precursor's carbon has no sink in the model's main runs, so any that stays shuts the face, and limits the growth by assumption. A lack of deposition by the precursor alone, or a window's upper end, is therefore no sign that it's stable. Only bare C atoms and chains become graphite, so any other fragments can jam the face, and delay that by over 100 K.", "rev-vdW-DF2": 573.0, "optB88-vdW": 573.0}, {"member": "Ru(chd)(CO)3", "note": "With shared crowding, none. The precursor's carbon has no sink in the model's main runs, so any that stays shuts the face, and limits the growth by assumption. A lack of deposition by the precursor alone, or a window's upper end, is therefore no sign that it's stable. In the other limit, if its carbon can also become graphite with no barrier, which may be too easy, the precursor alone first goes on depositing at 100 °C in rev-vdW-DF2. Only bare C atoms and chains become graphite, so any other fragments can jam the face, and delay that by over 100 K. At 50 °C in r²SCAN+rVV10 the cycles don't settle, but swing, and their mean is given. Such swings need the model's uniform layer, and may not be real.", "rev-vdW-DF2": 348.0, "optB88-vdW": 348.0}, {"member": "Ru(cod)(CO)3", "note": "With shared crowding, none. How much of it would form wasn't calculated. At 400 °C rev-vdW-DF2 favours solid C after Ru(cod)(CO)3, by 1.14 eV an atom. The model keeps such atoms on top, for another dose to remove, so a real film may be less pure, or that solid. The precursor's carbon has no sink in the model's main runs, so any that stays shuts the face, and limits the growth by assumption. A lack of deposition by the precursor alone, or a window's upper end, is therefore no sign that it's stable. In the other limit, if its carbon can also become graphite with no barrier, which may be too easy, the precursor alone first goes on depositing at 325 °C in rev-vdW-DF2. Only bare C atoms and chains become graphite, so any other fragments can jam the face, and delay that by over 100 K. At 325 to 375 °C in rev-vdW-DF2; 325 °C in r²SCAN+rVV10; 350 to 400 °C in optB88-vdW the cycles don't settle, but swing, and their mean is given. Such swings need the model's uniform layer, and may not be real.", "rev-vdW-DF2": 673.0, "r²SCAN+rVV10": 623.0, "optB88-vdW": 673.0, "RPBE": 723.0}, {"member": "Ru(cymene)(chd)", "note": "None up to 923 K in RPBE. With shared crowding, none. How much of it would form wasn't calculated. At 375 °C rev-vdW-DF2 favours solid C after Ru(cymene)(chd), by 0.66 eV an atom; and RuO2 after N2O, by 0.05 eV an atom. The model keeps such atoms on top, for another dose to remove, so a real film may be less pure, or that solid. The precursor's carbon has no sink in the model's main runs, so any that stays shuts the face, and limits the growth by assumption. A lack of deposition by the precursor alone, or a window's upper end, is therefore no sign that it's stable. In the other limit, if its carbon can also become graphite with no barrier, which may be too easy, the precursor alone first goes on depositing at 250 °C in rev-vdW-DF2. Only bare C atoms and chains become graphite, so any other fragments can jam the face, and delay that by over 100 K.", "r²SCAN+rVV10": 623.0}, {"member": "Ru(cymene)(tmm)", "note": "None up to 923 K in RPBE. With shared crowding, none. The cycles already deposit from 548 K in rev-vdW-DF2 (solid C), 573 K in r²SCAN+rVV10 (solid C) and 548 K in optB88-vdW (solid C), and only the favouring of that solid keeps this from counting. How much of it would form wasn't calculated. At 350 °C rev-vdW-DF2 favours solid C after Ru(cymene)(tmm), by 0.78 eV an atom; and RuO2 after N2O, by 0.03 eV an atom. The model keeps such atoms on top, for another dose to remove, so a real film may be less pure, or that solid. The precursor's carbon has no sink in the model's main runs, so any that stays shuts the face, and limits the growth by assumption. A lack of deposition by the precursor alone, or a window's upper end, is therefore no sign that it's stable. In the other limit, if its carbon can also become graphite with no barrier, which may be too easy, the precursor alone first goes on depositing at 250 °C in rev-vdW-DF2. Only bare C atoms and chains become graphite, so any other fragments can jam the face, and delay that by over 100 K.", "rev-vdW-DF2": 573.0, "r²SCAN+rVV10": 623.0}, {"member": "Ru(dmbd)(CO)3", "note": "With shared crowding, none. How much of it would form wasn't calculated. At 375 °C rev-vdW-DF2 favours solid C after Ru(dmbd)(CO)3, by 0.96 eV an atom; and RuO2 after N2O, by 0.05 eV an atom. The model keeps such atoms on top, for another dose to remove, so a real film may be less pure, or that solid. The precursor's carbon has no sink in the model's main runs, so any that stays shuts the face, and limits the growth by assumption. A lack of deposition by the precursor alone, or a window's upper end, is therefore no sign that it's stable. In the other limit, if its carbon can also become graphite with no barrier, which may be too easy, the precursor alone first goes on depositing at 275 °C in rev-vdW-DF2. Only bare C atoms and chains become graphite, so any other fragments can jam the face, and delay that by over 100 K.", "r²SCAN+rVV10": 623.0, "RPBE": 698.0}, {"member": "Ru(dmpd)2", "note": "None up to 923 K in RPBE. With shared crowding, none. How much of it would form wasn't calculated. At 375 °C rev-vdW-DF2 favours solid C after Ru(dmpd)2, by 0.81 eV an atom; and RuO2 after N2O, by 0.05 eV an atom. The model keeps such atoms on top, for another dose to remove, so a real film may be less pure, or that solid. The precursor's carbon has no sink in the model's main runs, so any that stays shuts the face, and limits the growth by assumption. A lack of deposition by the precursor alone, or a window's upper end, is therefore no sign that it's stable. In the other limit, if its carbon can also become graphite with no barrier, which may be too easy, the precursor alone first goes on depositing at 200 °C in rev-vdW-DF2. Only bare C atoms and chains become graphite, so any other fragments can jam the face, and delay that by over 100 K.", "r²SCAN+rVV10": 623.0}, {"member": "Ru(hfac)2(CO)2", "note": "None up to 923 K in rev-vdW-DF2, r²SCAN+rVV10, optB88-vdW and RPBE. The precursor's carbon has no sink in the model's main runs, so any that stays shuts the face, and limits the growth by assumption. A lack of deposition by the precursor alone, or a window's upper end, is therefore no sign that it's stable. In the other limit, if its carbon can also become graphite with no barrier, which may be too easy, the precursor alone still stops up to 650 °C in rev-vdW-DF2. Other residues, or fragments that don't reach bare C, can still shut the face, so that is no sign of stability either."}, {"member": "Ru(tmm)(CO)3", "note": "With shared crowding, none. How much of it would form wasn't calculated. At 350 °C rev-vdW-DF2 favours solid C after Ru(tmm)(CO)3, by 1.00 eV an atom; and RuO2 after N2O, by 0.04 eV an atom. The model keeps such atoms on top, for another dose to remove, so a real film may be less pure, or that solid. The precursor's carbon has no sink in the model's main runs, so any that stays shuts the face, and limits the growth by assumption. A lack of deposition by the precursor alone, or a window's upper end, is therefore no sign that it's stable. In the other limit, if its carbon can also become graphite with no barrier, which may be too easy, the precursor alone first goes on depositing at 300 °C in rev-vdW-DF2. Only bare C atoms and chains become graphite, so any other fragments can jam the face, and delay that by over 100 K.", "rev-vdW-DF2": 573.0, "RPBE": 698.0}, {"member": "Ru3(CO)12", "note": "Perhaps lower in rev-vdW-DF2, optB88-vdW and RPBE. With shared crowding, 398 K. The precursor's carbon has no sink in the model's main runs, so any that stays shuts the face, and limits the growth by assumption. A lack of deposition by the precursor alone, or a window's upper end, is therefore no sign that it's stable. In the other limit, if its carbon can also become graphite with no barrier, which may be too easy, the precursor alone first goes on depositing at 100 °C in rev-vdW-DF2. Only bare C atoms and chains become graphite, so any other fragments can jam the face, and delay that by over 100 K."}, {"member": "RuCp2", "note": "None up to 923 K in RPBE. With shared crowding, none. How much of it would form wasn't calculated. At 375 °C rev-vdW-DF2 favours solid C after RuCp2, by 0.77 eV an atom; and RuO2 after N2O, by 0.05 eV an atom. The model keeps such atoms on top, for another dose to remove, so a real film may be less pure, or that solid. The precursor's carbon has no sink in the model's main runs, so any that stays shuts the face, and limits the growth by assumption. A lack of deposition by the precursor alone, or a window's upper end, is therefore no sign that it's stable. In the other limit, if its carbon can also become graphite with no barrier, which may be too easy, the precursor alone first goes on depositing at 375 °C in rev-vdW-DF2. Only bare C atoms and chains become graphite, so any other fragments can jam the face, and delay that by over 100 K. At 275 to 325 °C in rev-vdW-DF2; 300 to 350 °C in r²SCAN+rVV10; 300 to 325 °C in optB88-vdW the cycles don't settle, but swing, and their mean is given. Such swings need the model's uniform layer, and may not be real.", "r²SCAN+rVV10": 648.0, "optB88-vdW": 623.0}, {"member": "RuH2(PF3)4", "note": "None up to 923 K in RPBE. Perhaps lower in rev-vdW-DF2, r²SCAN+rVV10 and optB88-vdW. With shared crowding, none. Growth counts as self-limited at 250 °C in optB88-vdW, though it's unlimited at a lower temperature. Only thresholds tell the two apart, so it may still rise in step with the dose."}, {"member": "[RuCl2(CO)3]2", "note": "None up to 923 K in r²SCAN+rVV10. With shared crowding, 798 K. The cycles already deposit from 798 K in rev-vdW-DF2 (solid RuO2), 898 K in r²SCAN+rVV10 (solid RuO2) and 798 K in optB88-vdW (solid RuO2), and only the favouring of that solid keeps this from counting. How much of it would form wasn't calculated. The precursor's carbon has no sink in the model's main runs, so any that stays shuts the face, and limits the growth by assumption. A lack of deposition by the precursor alone, or a window's upper end, is therefore no sign that it's stable. In the other limit, if its carbon can also become graphite with no barrier, which may be too easy, the precursor alone first goes on depositing at 300 °C in rev-vdW-DF2. Only bare C atoms and chains become graphite, so any other fragments can jam the face, and delay that by over 100 K. RuCl3 (which is assumed to be as volatile as RuI3) leaves as fast as its vapour pressure in the model allows at 425 to 475 °C in rev-vdW-DF2; 375 to 550 °C in r²SCAN+rVV10; 425 to 525 °C in optB88-vdW. That rate is an upper bound, and the pressure can be several powers of ten off, so any etching, onset or end of growth there is unsure.", "rev-vdW-DF2": 823.0, "optB88-vdW": 823.0, "RPBE": 623.0}]}, {"quantity": "the lowest temperature at which the precursor by itself goes on depositing its metal, or a carbide, nitride, oxide or phosphide of it, in K", "methods_and_checks": ["Our own mean-field simulations of thermal ALD on one face of the film, every 25 °C from 50 to 650 °C, with rate constants from plane-wave DFT: rev-vdW-DF2's structures and vibrations, and each functional's single points. Doses are 10 Pa of the precursor for 2 s and 100 Pa of each co-reactant for 10 s. optB88-vdW is close kin to rev-vdW-DF2, and RPBE has no dispersion, which can give a molecule a false barrier to landing. The model has only the film's own surface and buries free carbon only where a quantity says so, so it can miss the decomposition that ends a real window. It assumes that by-products never return, so that an uphill cycle can run, that a dose of Si or B limits itself, and that just one layer of a compound film can react in a cycle, and mixes freely. It also assumes that H and a co-reactant's own species don't crowd the precursor's, though in DFT's layers they do. Many windows rest on that, so a note gives rev-vdW-DF2's value with shared crowding where it differs. Each cycle has its own list of steps, whose choice can change a carbon-bearing precursor's growth hundreds of times, and decide whether there is any. A full layer can jam, since a step's products need their whole size in it, which can give a false lack of growth. Growth can be very sensitive to those sizes: making one residue 7% smaller cut one cycle's a hundredfold, and giving fragments that differ only in H their own sizes, in place of one, moved some onsets by over 200 K, in several functionals alike. Growth counts as the film's where it's near its composition, the precursor doesn't go on depositing with its residues, and no one foreign solid stays favoured, with over one atom a nm² of its foreign elements on the face, through all the doses (in unlimited growth, the precursor's) of the last cycle, or of most of the last ones where they swing. One usually is after some dose, so a real film may be impure. Growth doesn't count as self-limited where a longer dose of the precursor, or of a co-reactant with Al or Zn, was found to raise the deposit steeply, to several layers. All four functionals put every checked deposition from a halide, a carbonyl or RuO4 too far uphill, by about half of its enthalpy's mean size, so a lack of growth, or etching, may be false even where they agree. This model missed our pass mark against published processes (70% of each outcome right, and temperatures within 50 K, better than guessing their median and 75% in order). So did an earlier version, whose cases guided its changes. It ran at its own doses, on flat faces, and is fitted to no case, but wasn't built blind to any. Growth counted, self-limited or not, at any temperature that the paper tried, unless one foreign solid stayed favoured. The figures are rev-vdW-DF2's. Its new cases are too few for a pass. Of 6 processes that grew the metal, it grew it in 3, but all of those are just old cases with one more dose. In 6 that grew an oxide or a nitride, it grew no metal, but nothing else either. For 7 precursors, its temperatures of decomposition were a mean 219 K from the published ones (42% of the absolute temperature; +162 K with its sign), or 120 K (23%; +40 K) if their carbon can become graphite, against 85 K for guessing their median. Many of the published ones are only upper bounds, and one is disputed. On the old cases, which are no test of the changes, it grew the metal in 19 of the 24 that did (RPBE in 4, and rev-vdW-DF2 in 2 if every adsorbate crowds every other), and wrongly in 3 of the 11 that didn't. It was off by 78 K (16%; +58 K) in 18 lowest reported temperatures of growth, against 47 K for guessing, and by 267 K (50%; +255 K) in 8 of decomposition, or 126 K (24%; +37 K) with graphite, against 86 K. Temperatures outside 50 to 650 °C count as those ends, and without graphite 9 of the 15 precursors didn't decompose below 650 °C. Most of the processes that grew the metal burn the ligands of Ru, Rh or Ir, and none confirms the model's growth from a chloride, or of a silicide or an aluminide. The model also missed our pass mark on published processes for Co, Cu, Ni, Pt, W and four nitrides, with no silicide or aluminide among them. They were listed beforehand, but the model was then changed after runs on closely related cycles, and a few weren't calculated. In rev-vdW-DF2 it grew the metal in 13 of 15 that did (7 if every adsorbate crowds every other, and 4 in RPBE), though two of those were only a Cu precursor's own decomposition. The count stayed at 13 until more of nitrogen's steps were added, which made it 14, but that came after these results had been seen, so the gain is no test. It grew the metal in just 2 of 12 more that had been set aside as poorer tests. It grew a conducting nitride in 2 of 10 that did, and only from 450 °C. Of 28 that gave an oxide, another nitride or nothing, it wrongly grew the conductor in 11 (4 with that crowding), and nothing in 14. With O₂ or O₃ as the only co-reactant, all 12 processes of Co, Cu, Ni and W really gave oxides, but it gave the metal in 7. It was off by a mean 122 K (23% of the absolute temperature; +89 K with its sign) in 11 lowest reported temperatures of growth, most of all on the nitrides, against 79 K for guessing their median. In 11 temperatures of decomposition, many only bounds and none on Cu or Ni, it was off by 264 K (51%; +264 K), or 135 K (26%; +84 K) with graphite, against 66 K. Those figures count as 650 °C the 2 that didn't grow below that, and the 7 that didn't decompose (1 with graphite)."], "members": [{"member": "Ru(C2H5)Cp(CO)2", "note": "No temperature can be given in rev-vdW-DF2, r²SCAN+rVV10, optB88-vdW and RPBE. The precursor's carbon has no sink in the model's main runs, so any that stays shuts the face, and limits the growth by assumption. A lack of deposition by the precursor alone, or a window's upper end, is therefore no sign that it's stable. In the other limit, if its carbon can also become graphite with no barrier, which may be too easy, the precursor alone first goes on depositing at 375 °C in rev-vdW-DF2. Only bare C atoms and chains become graphite, so any other fragments can jam the face, and delay that by over 100 K."}, {"member": "Ru(C6H6)(chd)", "note": "No temperature can be given in RPBE. Perhaps lower in rev-vdW-DF2, r²SCAN+rVV10 and optB88-vdW. The precursor's carbon has no sink in the model's main runs, so any that stays shuts the face, and limits the growth by assumption. A lack of deposition by the precursor alone, or a window's upper end, is therefore no sign that it's stable. In the other limit, if its carbon can also become graphite with no barrier, which may be too easy, the precursor alone first goes on depositing at 50 °C in rev-vdW-DF2. Only bare C atoms and chains become graphite, so any other fragments can jam the face, and delay that by over 100 K."}, {"member": "Ru(C6H6)(tmm)", "note": "No temperature can be given in rev-vdW-DF2, r²SCAN+rVV10, optB88-vdW and RPBE. The precursor's carbon has no sink in the model's main runs, so any that stays shuts the face, and limits the growth by assumption. A lack of deposition by the precursor alone, or a window's upper end, is therefore no sign that it's stable. In the other limit, if its carbon can also become graphite with no barrier, which may be too easy, the precursor alone first goes on depositing at 275 °C in rev-vdW-DF2. Only bare C atoms and chains become graphite, so any other fragments can jam the face, and delay that by over 100 K."}, {"member": "Ru(CH2CHCH2)2(cod)", "note": "No temperature can be given in rev-vdW-DF2, r²SCAN+rVV10, optB88-vdW and RPBE. The precursor's carbon has no sink in the model's main runs, so any that stays shuts the face, and limits the growth by assumption. A lack of deposition by the precursor alone, or a window's upper end, is therefore no sign that it's stable. In the other limit, if its carbon can also become graphite with no barrier, which may be too easy, the precursor alone first goes on depositing at 350 °C in rev-vdW-DF2. Only bare C atoms and chains become graphite, so any other fragments can jam the face, and delay that by over 100 K."}, {"member": "Ru(CH2CHCHCH2)(CO)3", "note": "No temperature can be given in r²SCAN+rVV10 and RPBE. With shared crowding, 873 K. As the precursor lands, a ligand already lets go of much of its hold on the metal, so its binding includes that, and its first barriers aren't those of the whole molecule. Whether a search finds such a form is partly chance, and can make similar precursors' binding differ by over 2 eV. The precursor's carbon has no sink in the model's main runs, so any that stays shuts the face, and limits the growth by assumption. A lack of deposition by the precursor alone, or a window's upper end, is therefore no sign that it's stable. In the other limit, if its carbon can also become graphite with no barrier, which may be too easy, the precursor alone first goes on depositing at 250 °C in rev-vdW-DF2. Only bare C atoms and chains become graphite, so any other fragments can jam the face, and delay that by over 100 K.", "rev-vdW-DF2": 898.0, "optB88-vdW": 848.0}, {"member": "Ru(CH2CHCHCH2)(PhEt)", "note": "No temperature can be given in rev-vdW-DF2, r²SCAN+rVV10, optB88-vdW and RPBE. As the precursor lands, a ligand already lets go of much of its hold on the metal, so its binding includes that, and its first barriers aren't those of the whole molecule. Whether a search finds such a form is partly chance, and can make similar precursors' binding differ by over 2 eV. The precursor's carbon has no sink in the model's main runs, so any that stays shuts the face, and limits the growth by assumption. A lack of deposition by the precursor alone, or a window's upper end, is therefore no sign that it's stable. In the other limit, if its carbon can also become graphite with no barrier, which may be too easy, the precursor alone first goes on depositing at 200 °C in rev-vdW-DF2. Only bare C atoms and chains become graphite, so any other fragments can jam the face, and delay that by over 100 K."}, {"member": "Ru(CH3)Cp(CO)2", "note": "No temperature can be given in rev-vdW-DF2, r²SCAN+rVV10, optB88-vdW and RPBE. The precursor's carbon has no sink in the model's main runs, so any that stays shuts the face, and limits the growth by assumption. A lack of deposition by the precursor alone, or a window's upper end, is therefore no sign that it's stable. In the other limit, if its carbon can also become graphite with no barrier, which may be too easy, the precursor alone first goes on depositing at 400 °C in rev-vdW-DF2. Only bare C atoms and chains become graphite, so any other fragments can jam the face, and delay that by over 100 K."}, {"member": "Ru(CO)5", "note": "Perhaps lower in optB88-vdW and RPBE. The precursor's carbon has no sink in the model's main runs, so any that stays shuts the face, and limits the growth by assumption. A lack of deposition by the precursor alone, or a window's upper end, is therefore no sign that it's stable. In the other limit, if its carbon can also become graphite with no barrier, which may be too easy, the precursor alone first goes on depositing at 75 °C in rev-vdW-DF2. Only bare C atoms and chains become graphite, so any other fragments can jam the face, and delay that by over 100 K.", "rev-vdW-DF2": 348.0, "r²SCAN+rVV10": 398.0}, {"member": "Ru(EtCp)(dmpd)", "note": "No temperature can be given in rev-vdW-DF2, r²SCAN+rVV10, optB88-vdW and RPBE. The precursor's carbon has no sink in the model's main runs, so any that stays shuts the face, and limits the growth by assumption. A lack of deposition by the precursor alone, or a window's upper end, is therefore no sign that it's stable. In the other limit, if its carbon can also become graphite with no barrier, which may be too easy, the precursor alone first goes on depositing at 250 °C in rev-vdW-DF2. Only bare C atoms and chains become graphite, so any other fragments can jam the face, and delay that by over 100 K."}, {"member": "Ru(EtCp)2", "note": "No temperature can be given in rev-vdW-DF2, r²SCAN+rVV10, optB88-vdW and RPBE. The precursor's carbon has no sink in the model's main runs, so any that stays shuts the face, and limits the growth by assumption. A lack of deposition by the precursor alone, or a window's upper end, is therefore no sign that it's stable. In the other limit, if its carbon can also become graphite with no barrier, which may be too easy, the precursor alone first goes on depositing at 250 °C in rev-vdW-DF2. Only bare C atoms and chains become graphite, so any other fragments can jam the face, and delay that by over 100 K."}, {"member": "Ru(Me-amd)2(CO)2", "note": "No temperature can be given in rev-vdW-DF2, r²SCAN+rVV10, optB88-vdW and RPBE. As the precursor lands, a ligand already lets go of much of its hold on the metal, so its binding includes that, and its first barriers aren't those of the whole molecule. Whether a search finds such a form is partly chance, and can make similar precursors' binding differ by over 2 eV. The precursor's carbon has no sink in the model's main runs, so any that stays shuts the face, and limits the growth by assumption. A lack of deposition by the precursor alone, or a window's upper end, is therefore no sign that it's stable. Only bare C atoms and chains become graphite, so any other fragments can jam the face, and delay that by over 100 K."}, {"member": "Ru(MeCp)2", "note": "No temperature can be given in rev-vdW-DF2, r²SCAN+rVV10, optB88-vdW and RPBE. The precursor's carbon has no sink in the model's main runs, so any that stays shuts the face, and limits the growth by assumption. A lack of deposition by the precursor alone, or a window's upper end, is therefore no sign that it's stable. In the other limit, if its carbon can also become graphite with no barrier, which may be too easy, the precursor alone first goes on depositing at 375 °C in rev-vdW-DF2. Only bare C atoms and chains become graphite, so any other fragments can jam the face, and delay that by over 100 K."}, {"member": "Ru(PF3)5", "note": "None up to 923 K in rev-vdW-DF2 and RPBE.", "r²SCAN+rVV10": 748.0, "optB88-vdW": 648.0}, {"member": "Ru(PhEt)(chd)", "note": "No temperature can be given in rev-vdW-DF2, r²SCAN+rVV10 and RPBE. The precursor's carbon has no sink in the model's main runs, so any that stays shuts the face, and limits the growth by assumption. A lack of deposition by the precursor alone, or a window's upper end, is therefore no sign that it's stable. In the other limit, if its carbon can also become graphite with no barrier, which may be too easy, the precursor alone first goes on depositing at 225 °C in rev-vdW-DF2. Only bare C atoms and chains become graphite, so any other fragments can jam the face, and delay that by over 100 K.", "optB88-vdW": 773.0}, {"member": "Ru(acac)2(CO)2", "note": "No temperature can be given in rev-vdW-DF2, r²SCAN+rVV10, optB88-vdW and RPBE. The precursor's carbon has no sink in the model's main runs, so any that stays shuts the face, and limits the growth by assumption. A lack of deposition by the precursor alone, or a window's upper end, is therefore no sign that it's stable. Only bare C atoms and chains become graphite, so any other fragments can jam the face, and delay that by over 100 K."}, {"member": "Ru(acac)3", "note": "No temperature can be given in rev-vdW-DF2, r²SCAN+rVV10, optB88-vdW and RPBE. The precursor's carbon has no sink in the model's main runs, so any that stays shuts the face, and limits the growth by assumption. A lack of deposition by the precursor alone, or a window's upper end, is therefore no sign that it's stable. Only bare C atoms and chains become graphite, so any other fragments can jam the face, and delay that by over 100 K."}, {"member": "Ru(chd)(CO)3", "note": "The precursor's carbon has no sink in the model's main runs, so any that stays shuts the face, and limits the growth by assumption. A lack of deposition by the precursor alone, or a window's upper end, is therefore no sign that it's stable. In the other limit, if its carbon can also become graphite with no barrier, which may be too easy, the precursor alone first goes on depositing at 100 °C in rev-vdW-DF2. Only bare C atoms and chains become graphite, so any other fragments can jam the face, and delay that by over 100 K.", "optB88-vdW": 348.0}, {"member": "Ru(cod)(CO)3", "note": "No temperature can be given in rev-vdW-DF2, r²SCAN+rVV10 and RPBE. The precursor's carbon has no sink in the model's main runs, so any that stays shuts the face, and limits the growth by assumption. A lack of deposition by the precursor alone, or a window's upper end, is therefore no sign that it's stable. In the other limit, if its carbon can also become graphite with no barrier, which may be too easy, the precursor alone first goes on depositing at 325 °C in rev-vdW-DF2. Only bare C atoms and chains become graphite, so any other fragments can jam the face, and delay that by over 100 K.", "optB88-vdW": 923.0}, {"member": "Ru(cymene)(chd)", "note": "No temperature can be given in rev-vdW-DF2, r²SCAN+rVV10, optB88-vdW and RPBE. The precursor's carbon has no sink in the model's main runs, so any that stays shuts the face, and limits the growth by assumption. A lack of deposition by the precursor alone, or a window's upper end, is therefore no sign that it's stable. In the other limit, if its carbon can also become graphite with no barrier, which may be too easy, the precursor alone first goes on depositing at 250 °C in rev-vdW-DF2. Only bare C atoms and chains become graphite, so any other fragments can jam the face, and delay that by over 100 K."}, {"member": "Ru(cymene)(tmm)", "note": "No temperature can be given in rev-vdW-DF2, r²SCAN+rVV10, optB88-vdW and RPBE. The precursor's carbon has no sink in the model's main runs, so any that stays shuts the face, and limits the growth by assumption. A lack of deposition by the precursor alone, or a window's upper end, is therefore no sign that it's stable. In the other limit, if its carbon can also become graphite with no barrier, which may be too easy, the precursor alone first goes on depositing at 250 °C in rev-vdW-DF2. Only bare C atoms and chains become graphite, so any other fragments can jam the face, and delay that by over 100 K."}, {"member": "Ru(dmbd)(CO)3", "note": "No temperature can be given in RPBE. With shared crowding, 673 K. The precursor's carbon has no sink in the model's main runs, so any that stays shuts the face, and limits the growth by assumption. A lack of deposition by the precursor alone, or a window's upper end, is therefore no sign that it's stable. In the other limit, if its carbon can also become graphite with no barrier, which may be too easy, the precursor alone first goes on depositing at 275 °C in rev-vdW-DF2. Only bare C atoms and chains become graphite, so any other fragments can jam the face, and delay that by over 100 K.", "rev-vdW-DF2": 698.0, "r²SCAN+rVV10": 723.0, "optB88-vdW": 673.0}, {"member": "Ru(dmpd)2", "note": "No temperature can be given in rev-vdW-DF2, r²SCAN+rVV10, optB88-vdW and RPBE. The precursor's carbon has no sink in the model's main runs, so any that stays shuts the face, and limits the growth by assumption. A lack of deposition by the precursor alone, or a window's upper end, is therefore no sign that it's stable. In the other limit, if its carbon can also become graphite with no barrier, which may be too easy, the precursor alone first goes on depositing at 200 °C in rev-vdW-DF2. Only bare C atoms and chains become graphite, so any other fragments can jam the face, and delay that by over 100 K."}, {"member": "Ru(hfac)2(CO)2", "note": "No temperature can be given in rev-vdW-DF2, r²SCAN+rVV10, optB88-vdW and RPBE. The precursor's carbon has no sink in the model's main runs, so any that stays shuts the face, and limits the growth by assumption. A lack of deposition by the precursor alone, or a window's upper end, is therefore no sign that it's stable. In the other limit, if its carbon can also become graphite with no barrier, which may be too easy, the precursor alone still stops up to 650 °C in rev-vdW-DF2. Other residues, or fragments that don't reach bare C, can still shut the face, so that is no sign of stability either."}, {"member": "Ru(tmm)(CO)3", "note": "No temperature can be given in RPBE. The precursor's carbon has no sink in the model's main runs, so any that stays shuts the face, and limits the growth by assumption. A lack of deposition by the precursor alone, or a window's upper end, is therefore no sign that it's stable. In the other limit, if its carbon can also become graphite with no barrier, which may be too easy, the precursor alone first goes on depositing at 300 °C in rev-vdW-DF2. Only bare C atoms and chains become graphite, so any other fragments can jam the face, and delay that by over 100 K.", "rev-vdW-DF2": 623.0, "r²SCAN+rVV10": 648.0}, {"member": "Ru3(CO)12", "note": "Perhaps lower in RPBE. The precursor's carbon has no sink in the model's main runs, so any that stays shuts the face, and limits the growth by assumption. A lack of deposition by the precursor alone, or a window's upper end, is therefore no sign that it's stable. In the other limit, if its carbon can also become graphite with no barrier, which may be too easy, the precursor alone first goes on depositing at 100 °C in rev-vdW-DF2. Only bare C atoms and chains become graphite, so any other fragments can jam the face, and delay that by over 100 K.", "r²SCAN+rVV10": 398.0, "optB88-vdW": 348.0}, {"member": "RuCp2", "note": "No temperature can be given in rev-vdW-DF2, r²SCAN+rVV10, optB88-vdW and RPBE. The precursor's carbon has no sink in the model's main runs, so any that stays shuts the face, and limits the growth by assumption. A lack of deposition by the precursor alone, or a window's upper end, is therefore no sign that it's stable. In the other limit, if its carbon can also become graphite with no barrier, which may be too easy, the precursor alone first goes on depositing at 375 °C in rev-vdW-DF2. Only bare C atoms and chains become graphite, so any other fragments can jam the face, and delay that by over 100 K."}, {"member": "RuH2(PF3)4", "note": "None up to 923 K in RPBE. Perhaps lower in rev-vdW-DF2, r²SCAN+rVV10 and optB88-vdW."}, {"member": "[RuCl2(CO)3]2", "note": "The precursor's carbon has no sink in the model's main runs, so any that stays shuts the face, and limits the growth by assumption. A lack of deposition by the precursor alone, or a window's upper end, is therefore no sign that it's stable. In the other limit, if its carbon can also become graphite with no barrier, which may be too easy, the precursor alone first goes on depositing at 300 °C in rev-vdW-DF2. Only bare C atoms and chains become graphite, so any other fragments can jam the face, and delay that by over 100 K. RuCl3 (which is assumed to be as volatile as RuI3) leaves as fast as its vapour pressure in the model allows at 425 to 475 °C in rev-vdW-DF2; 375 to 550 °C in r²SCAN+rVV10; 425 to 525 °C in optB88-vdW. That rate is an upper bound, and the pressure can be several powers of ten off, so any etching, onset or end of growth there is unsure.", "rev-vdW-DF2": 573.0, "r²SCAN+rVV10": 623.0, "RPBE": 623.0}]}, {"quantity": "the lowest temperature at which one dose of the precursor by itself leaves a C atom a nm² in broken ligands, in K", "methods_and_checks": ["Our own mean-field simulations of thermal ALD on one face of the film, every 25 °C from 50 to 650 °C, with rate constants from plane-wave DFT: rev-vdW-DF2's structures and vibrations, and each functional's single points. Doses are 10 Pa of the precursor for 2 s and 100 Pa of each co-reactant for 10 s. optB88-vdW is close kin to rev-vdW-DF2, and RPBE has no dispersion, which can give a molecule a false barrier to landing. The model has only the film's own surface and buries free carbon only where a quantity says so, so it can miss the decomposition that ends a real window. It assumes that by-products never return, so that an uphill cycle can run, that a dose of Si or B limits itself, and that just one layer of a compound film can react in a cycle, and mixes freely. It also assumes that H and a co-reactant's own species don't crowd the precursor's, though in DFT's layers they do. Many windows rest on that, so a note gives rev-vdW-DF2's value with shared crowding where it differs. Each cycle has its own list of steps, whose choice can change a carbon-bearing precursor's growth hundreds of times, and decide whether there is any. A full layer can jam, since a step's products need their whole size in it, which can give a false lack of growth. Growth can be very sensitive to those sizes: making one residue 7% smaller cut one cycle's a hundredfold, and giving fragments that differ only in H their own sizes, in place of one, moved some onsets by over 200 K, in several functionals alike. Growth counts as the film's where it's near its composition, the precursor doesn't go on depositing with its residues, and no one foreign solid stays favoured, with over one atom a nm² of its foreign elements on the face, through all the doses (in unlimited growth, the precursor's) of the last cycle, or of most of the last ones where they swing. One usually is after some dose, so a real film may be impure. Growth doesn't count as self-limited where a longer dose of the precursor, or of a co-reactant with Al or Zn, was found to raise the deposit steeply, to several layers. All four functionals put every checked deposition from a halide, a carbonyl or RuO4 too far uphill, by about half of its enthalpy's mean size, so a lack of growth, or etching, may be false even where they agree. This model missed our pass mark against published processes (70% of each outcome right, and temperatures within 50 K, better than guessing their median and 75% in order). So did an earlier version, whose cases guided its changes. It ran at its own doses, on flat faces, and is fitted to no case, but wasn't built blind to any. Growth counted, self-limited or not, at any temperature that the paper tried, unless one foreign solid stayed favoured. The figures are rev-vdW-DF2's. Its new cases are too few for a pass. Of 6 processes that grew the metal, it grew it in 3, but all of those are just old cases with one more dose. In 6 that grew an oxide or a nitride, it grew no metal, but nothing else either. For 7 precursors, its temperatures of decomposition were a mean 219 K from the published ones (42% of the absolute temperature; +162 K with its sign), or 120 K (23%; +40 K) if their carbon can become graphite, against 85 K for guessing their median. Many of the published ones are only upper bounds, and one is disputed. On the old cases, which are no test of the changes, it grew the metal in 19 of the 24 that did (RPBE in 4, and rev-vdW-DF2 in 2 if every adsorbate crowds every other), and wrongly in 3 of the 11 that didn't. It was off by 78 K (16%; +58 K) in 18 lowest reported temperatures of growth, against 47 K for guessing, and by 267 K (50%; +255 K) in 8 of decomposition, or 126 K (24%; +37 K) with graphite, against 86 K. Temperatures outside 50 to 650 °C count as those ends, and without graphite 9 of the 15 precursors didn't decompose below 650 °C. Most of the processes that grew the metal burn the ligands of Ru, Rh or Ir, and none confirms the model's growth from a chloride, or of a silicide or an aluminide. The model also missed our pass mark on published processes for Co, Cu, Ni, Pt, W and four nitrides, with no silicide or aluminide among them. They were listed beforehand, but the model was then changed after runs on closely related cycles, and a few weren't calculated. In rev-vdW-DF2 it grew the metal in 13 of 15 that did (7 if every adsorbate crowds every other, and 4 in RPBE), though two of those were only a Cu precursor's own decomposition. The count stayed at 13 until more of nitrogen's steps were added, which made it 14, but that came after these results had been seen, so the gain is no test. It grew the metal in just 2 of 12 more that had been set aside as poorer tests. It grew a conducting nitride in 2 of 10 that did, and only from 450 °C. Of 28 that gave an oxide, another nitride or nothing, it wrongly grew the conductor in 11 (4 with that crowding), and nothing in 14. With O₂ or O₃ as the only co-reactant, all 12 processes of Co, Cu, Ni and W really gave oxides, but it gave the metal in 7. It was off by a mean 122 K (23% of the absolute temperature; +89 K with its sign) in 11 lowest reported temperatures of growth, most of all on the nitrides, against 79 K for guessing their median. In 11 temperatures of decomposition, many only bounds and none on Cu or Ni, it was off by 264 K (51%; +264 K), or 135 K (26%; +84 K) with graphite, against 66 K. Those figures count as 650 °C the 2 that didn't grow below that, and the 7 that didn't decompose (1 with graphite)."], "members": [{"member": "Ru(C2H5)Cp(CO)2", "note": "Perhaps lower in rev-vdW-DF2, r²SCAN+rVV10, optB88-vdW and RPBE. The precursor's carbon has no sink in the model's main runs, so any that stays shuts the face, and limits the growth by assumption. A lack of deposition by the precursor alone, or a window's upper end, is therefore no sign that it's stable. In the other limit, if its carbon can also become graphite with no barrier, which may be too easy, the precursor alone first goes on depositing at 375 °C in rev-vdW-DF2. Only bare C atoms and chains become graphite, so any other fragments can jam the face, and delay that by over 100 K."}, {"member": "Ru(C6H6)(chd)", "note": "None up to 923 K in RPBE. Perhaps lower in rev-vdW-DF2, r²SCAN+rVV10 and optB88-vdW. The precursor's carbon has no sink in the model's main runs, so any that stays shuts the face, and limits the growth by assumption. A lack of deposition by the precursor alone, or a window's upper end, is therefore no sign that it's stable. In the other limit, if its carbon can also become graphite with no barrier, which may be too easy, the precursor alone first goes on depositing at 50 °C in rev-vdW-DF2. Only bare C atoms and chains become graphite, so any other fragments can jam the face, and delay that by over 100 K."}, {"member": "Ru(C6H6)(tmm)", "note": "None up to 923 K in RPBE. Perhaps lower in rev-vdW-DF2, r²SCAN+rVV10 and optB88-vdW. The precursor's carbon has no sink in the model's main runs, so any that stays shuts the face, and limits the growth by assumption. A lack of deposition by the precursor alone, or a window's upper end, is therefore no sign that it's stable. In the other limit, if its carbon can also become graphite with no barrier, which may be too easy, the precursor alone first goes on depositing at 275 °C in rev-vdW-DF2. Only bare C atoms and chains become graphite, so any other fragments can jam the face, and delay that by over 100 K."}, {"member": "Ru(CH2CHCH2)2(cod)", "note": "None up to 923 K in RPBE. Perhaps lower in rev-vdW-DF2, r²SCAN+rVV10 and optB88-vdW. The precursor's carbon has no sink in the model's main runs, so any that stays shuts the face, and limits the growth by assumption. A lack of deposition by the precursor alone, or a window's upper end, is therefore no sign that it's stable. In the other limit, if its carbon can also become graphite with no barrier, which may be too easy, the precursor alone first goes on depositing at 350 °C in rev-vdW-DF2. Only bare C atoms and chains become graphite, so any other fragments can jam the face, and delay that by over 100 K."}, {"member": "Ru(CH2CHCHCH2)(CO)3", "note": "Perhaps lower in rev-vdW-DF2, r²SCAN+rVV10, optB88-vdW and RPBE. As the precursor lands, a ligand already lets go of much of its hold on the metal, so its binding includes that, and its first barriers aren't those of the whole molecule. Whether a search finds such a form is partly chance, and can make similar precursors' binding differ by over 2 eV. The precursor's carbon has no sink in the model's main runs, so any that stays shuts the face, and limits the growth by assumption. A lack of deposition by the precursor alone, or a window's upper end, is therefore no sign that it's stable. In the other limit, if its carbon can also become graphite with no barrier, which may be too easy, the precursor alone first goes on depositing at 250 °C in rev-vdW-DF2. Only bare C atoms and chains become graphite, so any other fragments can jam the face, and delay that by over 100 K."}, {"member": "Ru(CH2CHCHCH2)(PhEt)", "note": "Perhaps lower in rev-vdW-DF2, r²SCAN+rVV10, optB88-vdW and RPBE. As the precursor lands, a ligand already lets go of much of its hold on the metal, so its binding includes that, and its first barriers aren't those of the whole molecule. Whether a search finds such a form is partly chance, and can make similar precursors' binding differ by over 2 eV. The precursor's carbon has no sink in the model's main runs, so any that stays shuts the face, and limits the growth by assumption. A lack of deposition by the precursor alone, or a window's upper end, is therefore no sign that it's stable. In the other limit, if its carbon can also become graphite with no barrier, which may be too easy, the precursor alone first goes on depositing at 200 °C in rev-vdW-DF2. Only bare C atoms and chains become graphite, so any other fragments can jam the face, and delay that by over 100 K."}, {"member": "Ru(CH3)Cp(CO)2", "note": "Perhaps lower in rev-vdW-DF2, r²SCAN+rVV10, optB88-vdW and RPBE. The precursor's carbon has no sink in the model's main runs, so any that stays shuts the face, and limits the growth by assumption. A lack of deposition by the precursor alone, or a window's upper end, is therefore no sign that it's stable. In the other limit, if its carbon can also become graphite with no barrier, which may be too easy, the precursor alone first goes on depositing at 400 °C in rev-vdW-DF2. Only bare C atoms and chains become graphite, so any other fragments can jam the face, and delay that by over 100 K."}, {"member": "Ru(CO)5", "note": "None up to 923 K in RPBE. The precursor's carbon has no sink in the model's main runs, so any that stays shuts the face, and limits the growth by assumption. A lack of deposition by the precursor alone, or a window's upper end, is therefore no sign that it's stable. In the other limit, if its carbon can also become graphite with no barrier, which may be too easy, the precursor alone first goes on depositing at 75 °C in rev-vdW-DF2. Only bare C atoms and chains become graphite, so any other fragments can jam the face, and delay that by over 100 K.", "rev-vdW-DF2": 848.0, "r²SCAN+rVV10": 898.0, "optB88-vdW": 848.0}, {"member": "Ru(EtCp)(dmpd)", "note": "None up to 923 K in RPBE. Perhaps lower in rev-vdW-DF2, r²SCAN+rVV10 and optB88-vdW. The precursor's carbon has no sink in the model's main runs, so any that stays shuts the face, and limits the growth by assumption. A lack of deposition by the precursor alone, or a window's upper end, is therefore no sign that it's stable. In the other limit, if its carbon can also become graphite with no barrier, which may be too easy, the precursor alone first goes on depositing at 250 °C in rev-vdW-DF2. Only bare C atoms and chains become graphite, so any other fragments can jam the face, and delay that by over 100 K."}, {"member": "Ru(EtCp)2", "note": "None up to 923 K in RPBE. Perhaps lower in rev-vdW-DF2, r²SCAN+rVV10 and optB88-vdW. The precursor's carbon has no sink in the model's main runs, so any that stays shuts the face, and limits the growth by assumption. A lack of deposition by the precursor alone, or a window's upper end, is therefore no sign that it's stable. In the other limit, if its carbon can also become graphite with no barrier, which may be too easy, the precursor alone first goes on depositing at 250 °C in rev-vdW-DF2. Only bare C atoms and chains become graphite, so any other fragments can jam the face, and delay that by over 100 K."}, {"member": "Ru(Me-amd)2(CO)2", "note": "Perhaps lower in rev-vdW-DF2, r²SCAN+rVV10, optB88-vdW and RPBE. As the precursor lands, a ligand already lets go of much of its hold on the metal, so its binding includes that, and its first barriers aren't those of the whole molecule. Whether a search finds such a form is partly chance, and can make similar precursors' binding differ by over 2 eV. The precursor's carbon has no sink in the model's main runs, so any that stays shuts the face, and limits the growth by assumption. A lack of deposition by the precursor alone, or a window's upper end, is therefore no sign that it's stable. Only bare C atoms and chains become graphite, so any other fragments can jam the face, and delay that by over 100 K."}, {"member": "Ru(MeCp)2", "note": "None up to 923 K in RPBE. Perhaps lower in rev-vdW-DF2, r²SCAN+rVV10 and optB88-vdW. The precursor's carbon has no sink in the model's main runs, so any that stays shuts the face, and limits the growth by assumption. A lack of deposition by the precursor alone, or a window's upper end, is therefore no sign that it's stable. In the other limit, if its carbon can also become graphite with no barrier, which may be too easy, the precursor alone first goes on depositing at 375 °C in rev-vdW-DF2. Only bare C atoms and chains become graphite, so any other fragments can jam the face, and delay that by over 100 K."}, {"member": "Ru(PhEt)(chd)", "note": "None up to 923 K in RPBE. Perhaps lower in rev-vdW-DF2, r²SCAN+rVV10 and optB88-vdW. The precursor's carbon has no sink in the model's main runs, so any that stays shuts the face, and limits the growth by assumption. A lack of deposition by the precursor alone, or a window's upper end, is therefore no sign that it's stable. In the other limit, if its carbon can also become graphite with no barrier, which may be too easy, the precursor alone first goes on depositing at 225 °C in rev-vdW-DF2. Only bare C atoms and chains become graphite, so any other fragments can jam the face, and delay that by over 100 K."}, {"member": "Ru(acac)2(CO)2", "note": "None up to 923 K in RPBE. Perhaps lower in rev-vdW-DF2, r²SCAN+rVV10 and optB88-vdW. The precursor's carbon has no sink in the model's main runs, so any that stays shuts the face, and limits the growth by assumption. A lack of deposition by the precursor alone, or a window's upper end, is therefore no sign that it's stable. Only bare C atoms and chains become graphite, so any other fragments can jam the face, and delay that by over 100 K."}, {"member": "Ru(acac)3", "note": "None up to 923 K in RPBE. Perhaps lower in rev-vdW-DF2, r²SCAN+rVV10 and optB88-vdW. The precursor's carbon has no sink in the model's main runs, so any that stays shuts the face, and limits the growth by assumption. A lack of deposition by the precursor alone, or a window's upper end, is therefore no sign that it's stable. Only bare C atoms and chains become graphite, so any other fragments can jam the face, and delay that by over 100 K."}, {"member": "Ru(chd)(CO)3", "note": "With shared crowding, 623 K. The precursor's carbon has no sink in the model's main runs, so any that stays shuts the face, and limits the growth by assumption. A lack of deposition by the precursor alone, or a window's upper end, is therefore no sign that it's stable. In the other limit, if its carbon can also become graphite with no barrier, which may be too easy, the precursor alone first goes on depositing at 100 °C in rev-vdW-DF2. Only bare C atoms and chains become graphite, so any other fragments can jam the face, and delay that by over 100 K.", "r²SCAN+rVV10": 623.0, "optB88-vdW": 573.0}, {"member": "Ru(cod)(CO)3", "note": "Perhaps lower in rev-vdW-DF2, r²SCAN+rVV10, optB88-vdW and RPBE. The precursor's carbon has no sink in the model's main runs, so any that stays shuts the face, and limits the growth by assumption. A lack of deposition by the precursor alone, or a window's upper end, is therefore no sign that it's stable. In the other limit, if its carbon can also become graphite with no barrier, which may be too easy, the precursor alone first goes on depositing at 325 °C in rev-vdW-DF2. Only bare C atoms and chains become graphite, so any other fragments can jam the face, and delay that by over 100 K."}, {"member": "Ru(cymene)(chd)", "note": "None up to 923 K in RPBE. Perhaps lower in rev-vdW-DF2, r²SCAN+rVV10 and optB88-vdW. The precursor's carbon has no sink in the model's main runs, so any that stays shuts the face, and limits the growth by assumption. A lack of deposition by the precursor alone, or a window's upper end, is therefore no sign that it's stable. In the other limit, if its carbon can also become graphite with no barrier, which may be too easy, the precursor alone first goes on depositing at 250 °C in rev-vdW-DF2. Only bare C atoms and chains become graphite, so any other fragments can jam the face, and delay that by over 100 K."}, {"member": "Ru(cymene)(tmm)", "note": "None up to 923 K in RPBE. Perhaps lower in rev-vdW-DF2, r²SCAN+rVV10 and optB88-vdW. The precursor's carbon has no sink in the model's main runs, so any that stays shuts the face, and limits the growth by assumption. A lack of deposition by the precursor alone, or a window's upper end, is therefore no sign that it's stable. In the other limit, if its carbon can also become graphite with no barrier, which may be too easy, the precursor alone first goes on depositing at 250 °C in rev-vdW-DF2. Only bare C atoms and chains become graphite, so any other fragments can jam the face, and delay that by over 100 K."}, {"member": "Ru(dmbd)(CO)3", "note": "Perhaps lower in rev-vdW-DF2, r²SCAN+rVV10, optB88-vdW and RPBE. The precursor's carbon has no sink in the model's main runs, so any that stays shuts the face, and limits the growth by assumption. A lack of deposition by the precursor alone, or a window's upper end, is therefore no sign that it's stable. In the other limit, if its carbon can also become graphite with no barrier, which may be too easy, the precursor alone first goes on depositing at 275 °C in rev-vdW-DF2. Only bare C atoms and chains become graphite, so any other fragments can jam the face, and delay that by over 100 K."}, {"member": "Ru(dmpd)2", "note": "None up to 923 K in RPBE. Perhaps lower in rev-vdW-DF2, r²SCAN+rVV10 and optB88-vdW. The precursor's carbon has no sink in the model's main runs, so any that stays shuts the face, and limits the growth by assumption. A lack of deposition by the precursor alone, or a window's upper end, is therefore no sign that it's stable. In the other limit, if its carbon can also become graphite with no barrier, which may be too easy, the precursor alone first goes on depositing at 200 °C in rev-vdW-DF2. Only bare C atoms and chains become graphite, so any other fragments can jam the face, and delay that by over 100 K."}, {"member": "Ru(hfac)2(CO)2", "note": "None up to 923 K in RPBE. Perhaps lower in optB88-vdW. The precursor's carbon has no sink in the model's main runs, so any that stays shuts the face, and limits the growth by assumption. A lack of deposition by the precursor alone, or a window's upper end, is therefore no sign that it's stable. In the other limit, if its carbon can also become graphite with no barrier, which may be too easy, the precursor alone still stops up to 650 °C in rev-vdW-DF2. Other residues, or fragments that don't reach bare C, can still shut the face, so that is no sign of stability either.", "rev-vdW-DF2": 348.0}, {"member": "Ru(tmm)(CO)3", "note": "Perhaps lower in rev-vdW-DF2, r²SCAN+rVV10, optB88-vdW and RPBE. The precursor's carbon has no sink in the model's main runs, so any that stays shuts the face, and limits the growth by assumption. A lack of deposition by the precursor alone, or a window's upper end, is therefore no sign that it's stable. In the other limit, if its carbon can also become graphite with no barrier, which may be too easy, the precursor alone first goes on depositing at 300 °C in rev-vdW-DF2. Only bare C atoms and chains become graphite, so any other fragments can jam the face, and delay that by over 100 K."}, {"member": "Ru3(CO)12", "note": "None up to 923 K in RPBE. The precursor's carbon has no sink in the model's main runs, so any that stays shuts the face, and limits the growth by assumption. A lack of deposition by the precursor alone, or a window's upper end, is therefore no sign that it's stable. In the other limit, if its carbon can also become graphite with no barrier, which may be too easy, the precursor alone first goes on depositing at 100 °C in rev-vdW-DF2. Only bare C atoms and chains become graphite, so any other fragments can jam the face, and delay that by over 100 K.", "rev-vdW-DF2": 848.0, "r²SCAN+rVV10": 898.0, "optB88-vdW": 848.0}, {"member": "RuCp2", "note": "None up to 923 K in RPBE. Perhaps lower in rev-vdW-DF2, r²SCAN+rVV10 and optB88-vdW. The precursor's carbon has no sink in the model's main runs, so any that stays shuts the face, and limits the growth by assumption. A lack of deposition by the precursor alone, or a window's upper end, is therefore no sign that it's stable. In the other limit, if its carbon can also become graphite with no barrier, which may be too easy, the precursor alone first goes on depositing at 375 °C in rev-vdW-DF2. Only bare C atoms and chains become graphite, so any other fragments can jam the face, and delay that by over 100 K."}, {"member": "[RuCl2(CO)3]2", "note": "None up to 923 K in rev-vdW-DF2, r²SCAN+rVV10, optB88-vdW and RPBE. The precursor's carbon has no sink in the model's main runs, so any that stays shuts the face, and limits the growth by assumption. A lack of deposition by the precursor alone, or a window's upper end, is therefore no sign that it's stable. In the other limit, if its carbon can also become graphite with no barrier, which may be too easy, the precursor alone first goes on depositing at 300 °C in rev-vdW-DF2. Only bare C atoms and chains become graphite, so any other fragments can jam the face, and delay that by over 100 K. RuCl3 (which is assumed to be as volatile as RuI3) leaves as fast as its vapour pressure in the model allows at 425 to 475 °C in rev-vdW-DF2; 375 to 550 °C in r²SCAN+rVV10; 425 to 525 °C in optB88-vdW. That rate is an upper bound, and the pressure can be several powers of ten off, so any etching, onset or end of growth there is unsure."}]}, {"quantity": "the lowest temperature at which the precursor by itself goes on depositing if its carbon can also become graphite with no barrier, in K", "methods_and_checks": ["Our own mean-field simulations of thermal ALD on one face of the film, every 25 °C from 50 to 650 °C, with rate constants from plane-wave DFT: rev-vdW-DF2's structures and vibrations, and each functional's single points. Doses are 10 Pa of the precursor for 2 s and 100 Pa of each co-reactant for 10 s. optB88-vdW is close kin to rev-vdW-DF2, and RPBE has no dispersion, which can give a molecule a false barrier to landing. The model has only the film's own surface and buries free carbon only where a quantity says so, so it can miss the decomposition that ends a real window. It assumes that by-products never return, so that an uphill cycle can run, that a dose of Si or B limits itself, and that just one layer of a compound film can react in a cycle, and mixes freely. It also assumes that H and a co-reactant's own species don't crowd the precursor's, though in DFT's layers they do. Many windows rest on that, so a note gives rev-vdW-DF2's value with shared crowding where it differs. Each cycle has its own list of steps, whose choice can change a carbon-bearing precursor's growth hundreds of times, and decide whether there is any. A full layer can jam, since a step's products need their whole size in it, which can give a false lack of growth. Growth can be very sensitive to those sizes: making one residue 7% smaller cut one cycle's a hundredfold, and giving fragments that differ only in H their own sizes, in place of one, moved some onsets by over 200 K, in several functionals alike. Growth counts as the film's where it's near its composition, the precursor doesn't go on depositing with its residues, and no one foreign solid stays favoured, with over one atom a nm² of its foreign elements on the face, through all the doses (in unlimited growth, the precursor's) of the last cycle, or of most of the last ones where they swing. One usually is after some dose, so a real film may be impure. Growth doesn't count as self-limited where a longer dose of the precursor, or of a co-reactant with Al or Zn, was found to raise the deposit steeply, to several layers. All four functionals put every checked deposition from a halide, a carbonyl or RuO4 too far uphill, by about half of its enthalpy's mean size, so a lack of growth, or etching, may be false even where they agree. This model missed our pass mark against published processes (70% of each outcome right, and temperatures within 50 K, better than guessing their median and 75% in order). So did an earlier version, whose cases guided its changes. It ran at its own doses, on flat faces, and is fitted to no case, but wasn't built blind to any. Growth counted, self-limited or not, at any temperature that the paper tried, unless one foreign solid stayed favoured. The figures are rev-vdW-DF2's. Its new cases are too few for a pass. Of 6 processes that grew the metal, it grew it in 3, but all of those are just old cases with one more dose. In 6 that grew an oxide or a nitride, it grew no metal, but nothing else either. For 7 precursors, its temperatures of decomposition were a mean 219 K from the published ones (42% of the absolute temperature; +162 K with its sign), or 120 K (23%; +40 K) if their carbon can become graphite, against 85 K for guessing their median. Many of the published ones are only upper bounds, and one is disputed. On the old cases, which are no test of the changes, it grew the metal in 19 of the 24 that did (RPBE in 4, and rev-vdW-DF2 in 2 if every adsorbate crowds every other), and wrongly in 3 of the 11 that didn't. It was off by 78 K (16%; +58 K) in 18 lowest reported temperatures of growth, against 47 K for guessing, and by 267 K (50%; +255 K) in 8 of decomposition, or 126 K (24%; +37 K) with graphite, against 86 K. Temperatures outside 50 to 650 °C count as those ends, and without graphite 9 of the 15 precursors didn't decompose below 650 °C. Most of the processes that grew the metal burn the ligands of Ru, Rh or Ir, and none confirms the model's growth from a chloride, or of a silicide or an aluminide. The model also missed our pass mark on published processes for Co, Cu, Ni, Pt, W and four nitrides, with no silicide or aluminide among them. They were listed beforehand, but the model was then changed after runs on closely related cycles, and a few weren't calculated. In rev-vdW-DF2 it grew the metal in 13 of 15 that did (7 if every adsorbate crowds every other, and 4 in RPBE), though two of those were only a Cu precursor's own decomposition. The count stayed at 13 until more of nitrogen's steps were added, which made it 14, but that came after these results had been seen, so the gain is no test. It grew the metal in just 2 of 12 more that had been set aside as poorer tests. It grew a conducting nitride in 2 of 10 that did, and only from 450 °C. Of 28 that gave an oxide, another nitride or nothing, it wrongly grew the conductor in 11 (4 with that crowding), and nothing in 14. With O₂ or O₃ as the only co-reactant, all 12 processes of Co, Cu, Ni and W really gave oxides, but it gave the metal in 7. It was off by a mean 122 K (23% of the absolute temperature; +89 K with its sign) in 11 lowest reported temperatures of growth, most of all on the nitrides, against 79 K for guessing their median. In 11 temperatures of decomposition, many only bounds and none on Cu or Ni, it was off by 264 K (51%; +264 K), or 135 K (26%; +84 K) with graphite, against 66 K. Those figures count as 650 °C the 2 that didn't grow below that, and the 7 that didn't decompose (1 with graphite)."], "members": [{"member": "Ru(C2H5)Cp(CO)2", "note": "With shared crowding, 623 K. The precursor's carbon has no sink in the model's main runs, so any that stays shuts the face, and limits the growth by assumption. A lack of deposition by the precursor alone, or a window's upper end, is therefore no sign that it's stable. In the other limit, if its carbon can also become graphite with no barrier, which may be too easy, the precursor alone first goes on depositing at 375 °C in rev-vdW-DF2. Only bare C atoms and chains become graphite, so any other fragments can jam the face, and delay that by over 100 K.", "rev-vdW-DF2": 648.0, "r²SCAN+rVV10": 673.0, "optB88-vdW": 623.0, "RPBE": 573.0}, {"member": "Ru(C6H6)(chd)", "note": "No temperature can be given in RPBE. Perhaps lower in rev-vdW-DF2, r²SCAN+rVV10 and optB88-vdW. The precursor's carbon has no sink in the model's main runs, so any that stays shuts the face, and limits the growth by assumption. A lack of deposition by the precursor alone, or a window's upper end, is therefore no sign that it's stable. In the other limit, if its carbon can also become graphite with no barrier, which may be too easy, the precursor alone first goes on depositing at 50 °C in rev-vdW-DF2. Only bare C atoms and chains become graphite, so any other fragments can jam the face, and delay that by over 100 K."}, {"member": "Ru(C6H6)(tmm)", "note": "No temperature can be given in RPBE. The precursor's carbon has no sink in the model's main runs, so any that stays shuts the face, and limits the growth by assumption. A lack of deposition by the precursor alone, or a window's upper end, is therefore no sign that it's stable. In the other limit, if its carbon can also become graphite with no barrier, which may be too easy, the precursor alone first goes on depositing at 275 °C in rev-vdW-DF2. Only bare C atoms and chains become graphite, so any other fragments can jam the face, and delay that by over 100 K.", "rev-vdW-DF2": 548.0, "r²SCAN+rVV10": 523.0, "optB88-vdW": 548.0}, {"member": "Ru(CH2CHCH2)2(cod)", "note": "No temperature can be given in RPBE. The precursor's carbon has no sink in the model's main runs, so any that stays shuts the face, and limits the growth by assumption. A lack of deposition by the precursor alone, or a window's upper end, is therefore no sign that it's stable. In the other limit, if its carbon can also become graphite with no barrier, which may be too easy, the precursor alone first goes on depositing at 350 °C in rev-vdW-DF2. Only bare C atoms and chains become graphite, so any other fragments can jam the face, and delay that by over 100 K.", "rev-vdW-DF2": 623.0, "r²SCAN+rVV10": 648.0}, {"member": "Ru(CH2CHCHCH2)(CO)3", "note": "As the precursor lands, a ligand already lets go of much of its hold on the metal, so its binding includes that, and its first barriers aren't those of the whole molecule. Whether a search finds such a form is partly chance, and can make similar precursors' binding differ by over 2 eV. The precursor's carbon has no sink in the model's main runs, so any that stays shuts the face, and limits the growth by assumption. A lack of deposition by the precursor alone, or a window's upper end, is therefore no sign that it's stable. In the other limit, if its carbon can also become graphite with no barrier, which may be too easy, the precursor alone first goes on depositing at 250 °C in rev-vdW-DF2. Only bare C atoms and chains become graphite, so any other fragments can jam the face, and delay that by over 100 K.", "rev-vdW-DF2": 523.0, "r²SCAN+rVV10": 523.0, "optB88-vdW": 523.0, "RPBE": 448.0}, {"member": "Ru(CH2CHCHCH2)(PhEt)", "note": "As the precursor lands, a ligand already lets go of much of its hold on the metal, so its binding includes that, and its first barriers aren't those of the whole molecule. Whether a search finds such a form is partly chance, and can make similar precursors' binding differ by over 2 eV. The precursor's carbon has no sink in the model's main runs, so any that stays shuts the face, and limits the growth by assumption. A lack of deposition by the precursor alone, or a window's upper end, is therefore no sign that it's stable. In the other limit, if its carbon can also become graphite with no barrier, which may be too easy, the precursor alone first goes on depositing at 200 °C in rev-vdW-DF2. Only bare C atoms and chains become graphite, so any other fragments can jam the face, and delay that by over 100 K.", "rev-vdW-DF2": 473.0, "r²SCAN+rVV10": 498.0, "optB88-vdW": 523.0, "RPBE": 448.0}, {"member": "Ru(CH3)Cp(CO)2", "note": "With shared crowding, 648 K. The precursor's carbon has no sink in the model's main runs, so any that stays shuts the face, and limits the growth by assumption. A lack of deposition by the precursor alone, or a window's upper end, is therefore no sign that it's stable. In the other limit, if its carbon can also become graphite with no barrier, which may be too easy, the precursor alone first goes on depositing at 400 °C in rev-vdW-DF2. Only bare C atoms and chains become graphite, so any other fragments can jam the face, and delay that by over 100 K.", "rev-vdW-DF2": 673.0, "r²SCAN+rVV10": 723.0, "optB88-vdW": 673.0, "RPBE": 573.0}, {"member": "Ru(CO)5", "note": "Perhaps lower in optB88-vdW and RPBE. The precursor's carbon has no sink in the model's main runs, so any that stays shuts the face, and limits the growth by assumption. A lack of deposition by the precursor alone, or a window's upper end, is therefore no sign that it's stable. In the other limit, if its carbon can also become graphite with no barrier, which may be too easy, the precursor alone first goes on depositing at 75 °C in rev-vdW-DF2. Only bare C atoms and chains become graphite, so any other fragments can jam the face, and delay that by over 100 K.", "rev-vdW-DF2": 348.0, "r²SCAN+rVV10": 398.0}, {"member": "Ru(EtCp)(dmpd)", "note": "No temperature can be given in RPBE. The precursor's carbon has no sink in the model's main runs, so any that stays shuts the face, and limits the growth by assumption. A lack of deposition by the precursor alone, or a window's upper end, is therefore no sign that it's stable. In the other limit, if its carbon can also become graphite with no barrier, which may be too easy, the precursor alone first goes on depositing at 250 °C in rev-vdW-DF2. Only bare C atoms and chains become graphite, so any other fragments can jam the face, and delay that by over 100 K.", "rev-vdW-DF2": 523.0, "r²SCAN+rVV10": 548.0, "optB88-vdW": 523.0}, {"member": "Ru(EtCp)2", "note": "No temperature can be given in RPBE. With shared crowding, 548 K. The precursor's carbon has no sink in the model's main runs, so any that stays shuts the face, and limits the growth by assumption. A lack of deposition by the precursor alone, or a window's upper end, is therefore no sign that it's stable. In the other limit, if its carbon can also become graphite with no barrier, which may be too easy, the precursor alone first goes on depositing at 250 °C in rev-vdW-DF2. Only bare C atoms and chains become graphite, so any other fragments can jam the face, and delay that by over 100 K.", "rev-vdW-DF2": 523.0, "r²SCAN+rVV10": 523.0, "optB88-vdW": 523.0}, {"member": "Ru(Me-amd)2(CO)2", "note": "No temperature can be given in RPBE. As the precursor lands, a ligand already lets go of much of its hold on the metal, so its binding includes that, and its first barriers aren't those of the whole molecule. Whether a search finds such a form is partly chance, and can make similar precursors' binding differ by over 2 eV. The precursor's carbon has no sink in the model's main runs, so any that stays shuts the face, and limits the growth by assumption. A lack of deposition by the precursor alone, or a window's upper end, is therefore no sign that it's stable. Only bare C atoms and chains become graphite, so any other fragments can jam the face, and delay that by over 100 K.", "rev-vdW-DF2": 448.0, "r²SCAN+rVV10": 473.0, "optB88-vdW": 448.0}, {"member": "Ru(MeCp)2", "note": "No temperature can be given in RPBE. The precursor's carbon has no sink in the model's main runs, so any that stays shuts the face, and limits the growth by assumption. A lack of deposition by the precursor alone, or a window's upper end, is therefore no sign that it's stable. In the other limit, if its carbon can also become graphite with no barrier, which may be too easy, the precursor alone first goes on depositing at 375 °C in rev-vdW-DF2. Only bare C atoms and chains become graphite, so any other fragments can jam the face, and delay that by over 100 K.", "rev-vdW-DF2": 648.0, "r²SCAN+rVV10": 698.0, "optB88-vdW": 648.0}, {"member": "Ru(PhEt)(chd)", "note": "No temperature can be given in RPBE. With shared crowding, 523 K. The precursor's carbon has no sink in the model's main runs, so any that stays shuts the face, and limits the growth by assumption. A lack of deposition by the precursor alone, or a window's upper end, is therefore no sign that it's stable. In the other limit, if its carbon can also become graphite with no barrier, which may be too easy, the precursor alone first goes on depositing at 225 °C in rev-vdW-DF2. Only bare C atoms and chains become graphite, so any other fragments can jam the face, and delay that by over 100 K.", "rev-vdW-DF2": 498.0, "r²SCAN+rVV10": 548.0, "optB88-vdW": 498.0}, {"member": "Ru(acac)2(CO)2", "note": "No temperature can be given in RPBE. The precursor's carbon has no sink in the model's main runs, so any that stays shuts the face, and limits the growth by assumption. A lack of deposition by the precursor alone, or a window's upper end, is therefore no sign that it's stable. Only bare C atoms and chains become graphite, so any other fragments can jam the face, and delay that by over 100 K.", "rev-vdW-DF2": 448.0, "r²SCAN+rVV10": 473.0, "optB88-vdW": 423.0}, {"member": "Ru(acac)3", "note": "No temperature can be given in RPBE. The precursor's carbon has no sink in the model's main runs, so any that stays shuts the face, and limits the growth by assumption. A lack of deposition by the precursor alone, or a window's upper end, is therefore no sign that it's stable. Only bare C atoms and chains become graphite, so any other fragments can jam the face, and delay that by over 100 K.", "rev-vdW-DF2": 448.0, "r²SCAN+rVV10": 498.0, "optB88-vdW": 448.0}, {"member": "Ru(chd)(CO)3", "note": "The precursor's carbon has no sink in the model's main runs, so any that stays shuts the face, and limits the growth by assumption. A lack of deposition by the precursor alone, or a window's upper end, is therefore no sign that it's stable. In the other limit, if its carbon can also become graphite with no barrier, which may be too easy, the precursor alone first goes on depositing at 100 °C in rev-vdW-DF2. Only bare C atoms and chains become graphite, so any other fragments can jam the face, and delay that by over 100 K.", "optB88-vdW": 348.0}, {"member": "Ru(cod)(CO)3", "note": "The precursor's carbon has no sink in the model's main runs, so any that stays shuts the face, and limits the growth by assumption. A lack of deposition by the precursor alone, or a window's upper end, is therefore no sign that it's stable. In the other limit, if its carbon can also become graphite with no barrier, which may be too easy, the precursor alone first goes on depositing at 325 °C in rev-vdW-DF2. Only bare C atoms and chains become graphite, so any other fragments can jam the face, and delay that by over 100 K.", "r²SCAN+rVV10": 623.0, "optB88-vdW": 673.0, "RPBE": 698.0}, {"member": "Ru(cymene)(chd)", "note": "No temperature can be given in RPBE. The precursor's carbon has no sink in the model's main runs, so any that stays shuts the face, and limits the growth by assumption. A lack of deposition by the precursor alone, or a window's upper end, is therefore no sign that it's stable. In the other limit, if its carbon can also become graphite with no barrier, which may be too easy, the precursor alone first goes on depositing at 250 °C in rev-vdW-DF2. Only bare C atoms and chains become graphite, so any other fragments can jam the face, and delay that by over 100 K.", "rev-vdW-DF2": 523.0, "r²SCAN+rVV10": 573.0, "optB88-vdW": 498.0}, {"member": "Ru(cymene)(tmm)", "note": "No temperature can be given in RPBE. The precursor's carbon has no sink in the model's main runs, so any that stays shuts the face, and limits the growth by assumption. A lack of deposition by the precursor alone, or a window's upper end, is therefore no sign that it's stable. In the other limit, if its carbon can also become graphite with no barrier, which may be too easy, the precursor alone first goes on depositing at 250 °C in rev-vdW-DF2. Only bare C atoms and chains become graphite, so any other fragments can jam the face, and delay that by over 100 K.", "rev-vdW-DF2": 523.0, "r²SCAN+rVV10": 573.0, "optB88-vdW": 523.0}, {"member": "Ru(dmbd)(CO)3", "note": "With shared crowding, 573 K. The precursor's carbon has no sink in the model's main runs, so any that stays shuts the face, and limits the growth by assumption. A lack of deposition by the precursor alone, or a window's upper end, is therefore no sign that it's stable. In the other limit, if its carbon can also become graphite with no barrier, which may be too easy, the precursor alone first goes on depositing at 275 °C in rev-vdW-DF2. Only bare C atoms and chains become graphite, so any other fragments can jam the face, and delay that by over 100 K.", "rev-vdW-DF2": 548.0, "r²SCAN+rVV10": 548.0, "optB88-vdW": 548.0, "RPBE": 473.0}, {"member": "Ru(dmpd)2", "note": "No temperature can be given in RPBE. The precursor's carbon has no sink in the model's main runs, so any that stays shuts the face, and limits the growth by assumption. A lack of deposition by the precursor alone, or a window's upper end, is therefore no sign that it's stable. In the other limit, if its carbon can also become graphite with no barrier, which may be too easy, the precursor alone first goes on depositing at 200 °C in rev-vdW-DF2. Only bare C atoms and chains become graphite, so any other fragments can jam the face, and delay that by over 100 K.", "rev-vdW-DF2": 473.0, "r²SCAN+rVV10": 498.0, "optB88-vdW": 473.0}, {"member": "Ru(hfac)2(CO)2", "note": "No temperature can be given in rev-vdW-DF2, r²SCAN+rVV10, optB88-vdW and RPBE. The precursor's carbon has no sink in the model's main runs, so any that stays shuts the face, and limits the growth by assumption. A lack of deposition by the precursor alone, or a window's upper end, is therefore no sign that it's stable. In the other limit, if its carbon can also become graphite with no barrier, which may be too easy, the precursor alone still stops up to 650 °C in rev-vdW-DF2. Other residues, or fragments that don't reach bare C, can still shut the face, so that is no sign of stability either."}, {"member": "Ru(tmm)(CO)3", "note": "The precursor's carbon has no sink in the model's main runs, so any that stays shuts the face, and limits the growth by assumption. A lack of deposition by the precursor alone, or a window's upper end, is therefore no sign that it's stable. In the other limit, if its carbon can also become graphite with no barrier, which may be too easy, the precursor alone first goes on depositing at 300 °C in rev-vdW-DF2. Only bare C atoms and chains become graphite, so any other fragments can jam the face, and delay that by over 100 K.", "rev-vdW-DF2": 573.0, "optB88-vdW": 573.0, "RPBE": 473.0}, {"member": "Ru3(CO)12", "note": "Perhaps lower in RPBE. The precursor's carbon has no sink in the model's main runs, so any that stays shuts the face, and limits the growth by assumption. A lack of deposition by the precursor alone, or a window's upper end, is therefore no sign that it's stable. In the other limit, if its carbon can also become graphite with no barrier, which may be too easy, the precursor alone first goes on depositing at 100 °C in rev-vdW-DF2. Only bare C atoms and chains become graphite, so any other fragments can jam the face, and delay that by over 100 K.", "r²SCAN+rVV10": 398.0, "optB88-vdW": 348.0}, {"member": "RuCp2", "note": "No temperature can be given in RPBE. With shared crowding, 623 K. The precursor's carbon has no sink in the model's main runs, so any that stays shuts the face, and limits the growth by assumption. A lack of deposition by the precursor alone, or a window's upper end, is therefore no sign that it's stable. In the other limit, if its carbon can also become graphite with no barrier, which may be too easy, the precursor alone first goes on depositing at 375 °C in rev-vdW-DF2. Only bare C atoms and chains become graphite, so any other fragments can jam the face, and delay that by over 100 K.", "rev-vdW-DF2": 648.0, "r²SCAN+rVV10": 673.0, "optB88-vdW": 623.0}, {"member": "[RuCl2(CO)3]2", "note": "The precursor's carbon has no sink in the model's main runs, so any that stays shuts the face, and limits the growth by assumption. A lack of deposition by the precursor alone, or a window's upper end, is therefore no sign that it's stable. In the other limit, if its carbon can also become graphite with no barrier, which may be too easy, the precursor alone first goes on depositing at 300 °C in rev-vdW-DF2. Only bare C atoms and chains become graphite, so any other fragments can jam the face, and delay that by over 100 K. RuCl3 (which is assumed to be as volatile as RuI3) leaves as fast as its vapour pressure in the model allows at 425 to 475 °C in rev-vdW-DF2; 375 to 550 °C in r²SCAN+rVV10; 425 to 525 °C in optB88-vdW. That rate is an upper bound, and the pressure can be several powers of ten off, so any etching, onset or end of growth there is unsure.", "rev-vdW-DF2": 573.0, "r²SCAN+rVV10": 623.0, "RPBE": 623.0}]}, {"quantity": "the width of the film's window of self-limited growth up to 400 °C, in K (25 for each temperature in it)", "methods_and_checks": ["Our own mean-field simulations of thermal ALD on one face of the film, every 25 °C from 50 to 650 °C, with rate constants from plane-wave DFT: rev-vdW-DF2's structures and vibrations, and each functional's single points. Doses are 10 Pa of the precursor for 2 s and 100 Pa of each co-reactant for 10 s. optB88-vdW is close kin to rev-vdW-DF2, and RPBE has no dispersion, which can give a molecule a false barrier to landing. The model has only the film's own surface and buries free carbon only where a quantity says so, so it can miss the decomposition that ends a real window. It assumes that by-products never return, so that an uphill cycle can run, that a dose of Si or B limits itself, and that just one layer of a compound film can react in a cycle, and mixes freely. It also assumes that H and a co-reactant's own species don't crowd the precursor's, though in DFT's layers they do. Many windows rest on that, so a note gives rev-vdW-DF2's value with shared crowding where it differs. Each cycle has its own list of steps, whose choice can change a carbon-bearing precursor's growth hundreds of times, and decide whether there is any. A full layer can jam, since a step's products need their whole size in it, which can give a false lack of growth. Growth can be very sensitive to those sizes: making one residue 7% smaller cut one cycle's a hundredfold, and giving fragments that differ only in H their own sizes, in place of one, moved some onsets by over 200 K, in several functionals alike. Growth counts as the film's where it's near its composition, the precursor doesn't go on depositing with its residues, and no one foreign solid stays favoured, with over one atom a nm² of its foreign elements on the face, through all the doses (in unlimited growth, the precursor's) of the last cycle, or of most of the last ones where they swing. One usually is after some dose, so a real film may be impure. Growth doesn't count as self-limited where a longer dose of the precursor, or of a co-reactant with Al or Zn, was found to raise the deposit steeply, to several layers. All four functionals put every checked deposition from a halide, a carbonyl or RuO4 too far uphill, by about half of its enthalpy's mean size, so a lack of growth, or etching, may be false even where they agree. This model missed our pass mark against published processes (70% of each outcome right, and temperatures within 50 K, better than guessing their median and 75% in order). So did an earlier version, whose cases guided its changes. It ran at its own doses, on flat faces, and is fitted to no case, but wasn't built blind to any. Growth counted, self-limited or not, at any temperature that the paper tried, unless one foreign solid stayed favoured. The figures are rev-vdW-DF2's. Its new cases are too few for a pass. Of 6 processes that grew the metal, it grew it in 3, but all of those are just old cases with one more dose. In 6 that grew an oxide or a nitride, it grew no metal, but nothing else either. For 7 precursors, its temperatures of decomposition were a mean 219 K from the published ones (42% of the absolute temperature; +162 K with its sign), or 120 K (23%; +40 K) if their carbon can become graphite, against 85 K for guessing their median. Many of the published ones are only upper bounds, and one is disputed. On the old cases, which are no test of the changes, it grew the metal in 19 of the 24 that did (RPBE in 4, and rev-vdW-DF2 in 2 if every adsorbate crowds every other), and wrongly in 3 of the 11 that didn't. It was off by 78 K (16%; +58 K) in 18 lowest reported temperatures of growth, against 47 K for guessing, and by 267 K (50%; +255 K) in 8 of decomposition, or 126 K (24%; +37 K) with graphite, against 86 K. Temperatures outside 50 to 650 °C count as those ends, and without graphite 9 of the 15 precursors didn't decompose below 650 °C. Most of the processes that grew the metal burn the ligands of Ru, Rh or Ir, and none confirms the model's growth from a chloride, or of a silicide or an aluminide. The model also missed our pass mark on published processes for Co, Cu, Ni, Pt, W and four nitrides, with no silicide or aluminide among them. They were listed beforehand, but the model was then changed after runs on closely related cycles, and a few weren't calculated. In rev-vdW-DF2 it grew the metal in 13 of 15 that did (7 if every adsorbate crowds every other, and 4 in RPBE), though two of those were only a Cu precursor's own decomposition. The count stayed at 13 until more of nitrogen's steps were added, which made it 14, but that came after these results had been seen, so the gain is no test. It grew the metal in just 2 of 12 more that had been set aside as poorer tests. It grew a conducting nitride in 2 of 10 that did, and only from 450 °C. Of 28 that gave an oxide, another nitride or nothing, it wrongly grew the conductor in 11 (4 with that crowding), and nothing in 14. With O₂ or O₃ as the only co-reactant, all 12 processes of Co, Cu, Ni and W really gave oxides, but it gave the metal in 7. It was off by a mean 122 K (23% of the absolute temperature; +89 K with its sign) in 11 lowest reported temperatures of growth, most of all on the nitrides, against 79 K for guessing their median. In 11 temperatures of decomposition, many only bounds and none on Cu or Ni, it was off by 264 K (51%; +264 K), or 135 K (26%; +84 K) with graphite, against 66 K. Those figures count as 650 °C the 2 that didn't grow below that, and the 7 that didn't decompose (1 with graphite)."], "members": [{"member": "Ru(C2H5)Cp(CO)2", "note": "With shared crowding, 0 K. The precursor's own deposition leaves 50 K of rev-vdW-DF2's window if its carbon can also become graphite with no barrier. At 375 °C rev-vdW-DF2 favours solid C after Ru(C2H5)Cp(CO)2, by 0.86 eV an atom; and RuO2 after N2O, by 0.05 eV an atom. The model keeps such atoms on top, for another dose to remove, so a real film may be less pure, or that solid. The precursor's carbon has no sink in the model's main runs, so any that stays shuts the face, and limits the growth by assumption. A lack of deposition by the precursor alone, or a window's upper end, is therefore no sign that it's stable. In the other limit, if its carbon can also become graphite with no barrier, which may be too easy, the precursor alone first goes on depositing at 375 °C in rev-vdW-DF2. Only bare C atoms and chains become graphite, so any other fragments can jam the face, and delay that by over 100 K. At 300 to 325 °C in rev-vdW-DF2; 325 to 350 °C in r²SCAN+rVV10; 300 to 325 °C in optB88-vdW the cycles don't settle, but swing, and their mean is given. Such swings need the model's uniform layer, and may not be real.", "rev-vdW-DF2": 100.0}, {"member": "Ru(C6H6)(chd)", "note": "With shared crowding, 0 K. The precursor's own deposition leaves 0 K of rev-vdW-DF2's window if its carbon can also become graphite with no barrier. At 375 °C rev-vdW-DF2 favours solid C after Ru(C6H6)(chd), by 0.61 eV an atom; and RuO2 after N2O, by 0.05 eV an atom. The model keeps such atoms on top, for another dose to remove, so a real film may be less pure, or that solid. The precursor's carbon has no sink in the model's main runs, so any that stays shuts the face, and limits the growth by assumption. A lack of deposition by the precursor alone, or a window's upper end, is therefore no sign that it's stable. In the other limit, if its carbon can also become graphite with no barrier, which may be too easy, the precursor alone first goes on depositing at 50 °C in rev-vdW-DF2. Only bare C atoms and chains become graphite, so any other fragments can jam the face, and delay that by over 100 K.", "rev-vdW-DF2": 100.0, "optB88-vdW": 100.0, "RPBE": 0.0}, {"member": "Ru(C6H6)(tmm)", "note": "With shared crowding, 0 K. The precursor's own deposition leaves 0 K of rev-vdW-DF2's window if its carbon can also become graphite with no barrier. At 350 °C rev-vdW-DF2 favours solid C after Ru(C6H6)(tmm), by 0.69 eV an atom; and RuO2 after N2O, by 0.03 eV an atom. The model keeps such atoms on top, for another dose to remove, so a real film may be less pure, or that solid. The precursor's carbon has no sink in the model's main runs, so any that stays shuts the face, and limits the growth by assumption. A lack of deposition by the precursor alone, or a window's upper end, is therefore no sign that it's stable. In the other limit, if its carbon can also become graphite with no barrier, which may be too easy, the precursor alone first goes on depositing at 275 °C in rev-vdW-DF2. Only bare C atoms and chains become graphite, so any other fragments can jam the face, and delay that by over 100 K.", "rev-vdW-DF2": 125.0, "optB88-vdW": 100.0, "RPBE": 0.0}, {"member": "Ru(CH2CHCH2)2(cod)", "note": "With shared crowding, 0 K. The precursor's own deposition leaves 25 K of rev-vdW-DF2's window if its carbon can also become graphite with no barrier. At 375 °C rev-vdW-DF2 favours solid C after Ru(CH2CHCH2)2(cod), by 0.53 eV an atom; and RuO2 after N2O, by 0.06 eV an atom. The model keeps such atoms on top, for another dose to remove, so a real film may be less pure, or that solid. The precursor's carbon has no sink in the model's main runs, so any that stays shuts the face, and limits the growth by assumption. A lack of deposition by the precursor alone, or a window's upper end, is therefore no sign that it's stable. In the other limit, if its carbon can also become graphite with no barrier, which may be too easy, the precursor alone first goes on depositing at 350 °C in rev-vdW-DF2. Only bare C atoms and chains become graphite, so any other fragments can jam the face, and delay that by over 100 K. At 375 °C in optB88-vdW the cycles don't settle, but swing, and their mean is given. Such swings need the model's uniform layer, and may not be real.", "rev-vdW-DF2": 100.0, "RPBE": 0.0}, {"member": "Ru(CH2CHCHCH2)(CO)3", "note": "With shared crowding, 0 K. The precursor's own deposition leaves 0 K of rev-vdW-DF2's window if its carbon can also become graphite with no barrier. At 350 °C rev-vdW-DF2 favours solid C after Ru(CH2CHCHCH2)(CO)3, by 0.97 eV an atom; and RuO2 after N2O, by 0.04 eV an atom. The model keeps such atoms on top, for another dose to remove, so a real film may be less pure, or that solid. As the precursor lands, a ligand already lets go of much of its hold on the metal, so its binding includes that, and its first barriers aren't those of the whole molecule. Whether a search finds such a form is partly chance, and can make similar precursors' binding differ by over 2 eV. The precursor's carbon has no sink in the model's main runs, so any that stays shuts the face, and limits the growth by assumption. A lack of deposition by the precursor alone, or a window's upper end, is therefore no sign that it's stable. In the other limit, if its carbon can also become graphite with no barrier, which may be too easy, the precursor alone first goes on depositing at 250 °C in rev-vdW-DF2. Only bare C atoms and chains become graphite, so any other fragments can jam the face, and delay that by over 100 K.", "rev-vdW-DF2": 125.0, "optB88-vdW": 100.0, "RPBE": 0.0}, {"member": "Ru(CH2CHCHCH2)(PhEt)", "note": "With shared crowding, 0 K. The precursor's own deposition leaves 0 K of rev-vdW-DF2's window if its carbon can also become graphite with no barrier. At 375 °C rev-vdW-DF2 favours solid C after Ru(CH2CHCHCH2)(PhEt), by 0.78 eV an atom; and RuO2 after N2O, by 0.05 eV an atom. The model keeps such atoms on top, for another dose to remove, so a real film may be less pure, or that solid. As the precursor lands, a ligand already lets go of much of its hold on the metal, so its binding includes that, and its first barriers aren't those of the whole molecule. Whether a search finds such a form is partly chance, and can make similar precursors' binding differ by over 2 eV. The precursor's carbon has no sink in the model's main runs, so any that stays shuts the face, and limits the growth by assumption. A lack of deposition by the precursor alone, or a window's upper end, is therefore no sign that it's stable. In the other limit, if its carbon can also become graphite with no barrier, which may be too easy, the precursor alone first goes on depositing at 200 °C in rev-vdW-DF2. Only bare C atoms and chains become graphite, so any other fragments can jam the face, and delay that by over 100 K. At 250 °C in rev-vdW-DF2 the cycles don't settle, but swing, and their mean is given. Such swings need the model's uniform layer, and may not be real.", "rev-vdW-DF2": 100.0, "optB88-vdW": 100.0}, {"member": "Ru(CH3)Cp(CO)2", "note": "With shared crowding, 0 K. The precursor's own deposition leaves 50 K of rev-vdW-DF2's window if its carbon can also become graphite with no barrier. At 375 °C rev-vdW-DF2 favours solid C after Ru(CH3)Cp(CO)2, by 0.93 eV an atom; and RuO2 after N2O, by 0.05 eV an atom. The model keeps such atoms on top, for another dose to remove, so a real film may be less pure, or that solid. The precursor's carbon has no sink in the model's main runs, so any that stays shuts the face, and limits the growth by assumption. A lack of deposition by the precursor alone, or a window's upper end, is therefore no sign that it's stable. In the other limit, if its carbon can also become graphite with no barrier, which may be too easy, the precursor alone first goes on depositing at 400 °C in rev-vdW-DF2. Only bare C atoms and chains become graphite, so any other fragments can jam the face, and delay that by over 100 K. At 300 °C in rev-vdW-DF2; 325 to 350 °C in r²SCAN+rVV10; 300 °C in optB88-vdW the cycles don't settle, but swing, and their mean is given. Such swings need the model's uniform layer, and may not be real."}, {"member": "Ru(CO)5", "note": "With shared crowding, 0 K. The precursor's carbon has no sink in the model's main runs, so any that stays shuts the face, and limits the growth by assumption. A lack of deposition by the precursor alone, or a window's upper end, is therefore no sign that it's stable. In the other limit, if its carbon can also become graphite with no barrier, which may be too easy, the precursor alone first goes on depositing at 75 °C in rev-vdW-DF2. Only bare C atoms and chains become graphite, so any other fragments can jam the face, and delay that by over 100 K. Growth counts as self-limited at 125 °C in r²SCAN+rVV10, though it's unlimited at a lower temperature. Only thresholds tell the two apart, so it may still rise in step with the dose.", "optB88-vdW": 0.0, "RPBE": 0.0}, {"member": "Ru(EtCp)(dmpd)", "note": "With shared crowding, 0 K. The precursor's own deposition leaves 0 K of rev-vdW-DF2's window if its carbon can also become graphite with no barrier. At 375 °C rev-vdW-DF2 favours solid C after Ru(EtCp)(dmpd), by 0.74 eV an atom; and RuO2 after N2O, by 0.05 eV an atom. The model keeps such atoms on top, for another dose to remove, so a real film may be less pure, or that solid. The precursor's carbon has no sink in the model's main runs, so any that stays shuts the face, and limits the growth by assumption. A lack of deposition by the precursor alone, or a window's upper end, is therefore no sign that it's stable. In the other limit, if its carbon can also become graphite with no barrier, which may be too easy, the precursor alone first goes on depositing at 250 °C in rev-vdW-DF2. Only bare C atoms and chains become graphite, so any other fragments can jam the face, and delay that by over 100 K. At 300 to 325 °C in r²SCAN+rVV10 the cycles don't settle, but swing, and their mean is given. Such swings need the model's uniform layer, and may not be real.", "rev-vdW-DF2": 100.0, "optB88-vdW": 100.0, "RPBE": 0.0}, {"member": "Ru(EtCp)2", "note": "With shared crowding, 0 K. The precursor's own deposition leaves 0 K of rev-vdW-DF2's window if its carbon can also become graphite with no barrier. At 375 °C rev-vdW-DF2 favours solid C after Ru(EtCp)2, by 0.63 eV an atom; and RuO2 after N2O, by 0.05 eV an atom. The model keeps such atoms on top, for another dose to remove, so a real film may be less pure, or that solid. The precursor's carbon has no sink in the model's main runs, so any that stays shuts the face, and limits the growth by assumption. A lack of deposition by the precursor alone, or a window's upper end, is therefore no sign that it's stable. In the other limit, if its carbon can also become graphite with no barrier, which may be too easy, the precursor alone first goes on depositing at 250 °C in rev-vdW-DF2. Only bare C atoms and chains become graphite, so any other fragments can jam the face, and delay that by over 100 K.", "rev-vdW-DF2": 100.0, "optB88-vdW": 100.0, "RPBE": 0.0}, {"member": "Ru(Me-amd)2(CO)2", "note": "With shared crowding, 0 K. The precursor's own deposition leaves 0 K of rev-vdW-DF2's window if its carbon can also become graphite with no barrier. At 350 °C rev-vdW-DF2 favours solid C after Ru(Me-amd)2(CO)2, by 0.99 eV an atom; and RuO2 after N2O, by 0.04 eV an atom. The model keeps such atoms on top, for another dose to remove, so a real film may be less pure, or that solid. As the precursor lands, a ligand already lets go of much of its hold on the metal, so its binding includes that, and its first barriers aren't those of the whole molecule. Whether a search finds such a form is partly chance, and can make similar precursors' binding differ by over 2 eV. The precursor's carbon has no sink in the model's main runs, so any that stays shuts the face, and limits the growth by assumption. A lack of deposition by the precursor alone, or a window's upper end, is therefore no sign that it's stable. Only bare C atoms and chains become graphite, so any other fragments can jam the face, and delay that by over 100 K.", "rev-vdW-DF2": 125.0, "r²SCAN+rVV10": 100.0, "optB88-vdW": 125.0, "RPBE": 0.0}, {"member": "Ru(MeCp)2", "note": "With shared crowding, 0 K. The precursor's own deposition leaves 50 K of rev-vdW-DF2's window if its carbon can also become graphite with no barrier. At 375 °C rev-vdW-DF2 favours solid C after Ru(MeCp)2, by 0.73 eV an atom; and RuO2 after N2O, by 0.05 eV an atom. The model keeps such atoms on top, for another dose to remove, so a real film may be less pure, or that solid. The precursor's carbon has no sink in the model's main runs, so any that stays shuts the face, and limits the growth by assumption. A lack of deposition by the precursor alone, or a window's upper end, is therefore no sign that it's stable. In the other limit, if its carbon can also become graphite with no barrier, which may be too easy, the precursor alone first goes on depositing at 375 °C in rev-vdW-DF2. Only bare C atoms and chains become graphite, so any other fragments can jam the face, and delay that by over 100 K.", "rev-vdW-DF2": 100.0, "optB88-vdW": 100.0, "RPBE": 0.0}, {"member": "Ru(PF3)5", "rev-vdW-DF2": 0.0, "r²SCAN+rVV10": 150.0, "RPBE": 0.0}, {"member": "Ru(PhEt)(chd)", "note": "With shared crowding, 0 K. The precursor's own deposition leaves 0 K of rev-vdW-DF2's window if its carbon can also become graphite with no barrier. At 375 °C rev-vdW-DF2 favours solid C after Ru(PhEt)(chd), by 0.71 eV an atom; and RuO2 after N2O, by 0.05 eV an atom. The model keeps such atoms on top, for another dose to remove, so a real film may be less pure, or that solid. The precursor's carbon has no sink in the model's main runs, so any that stays shuts the face, and limits the growth by assumption. A lack of deposition by the precursor alone, or a window's upper end, is therefore no sign that it's stable. In the other limit, if its carbon can also become graphite with no barrier, which may be too easy, the precursor alone first goes on depositing at 225 °C in rev-vdW-DF2. Only bare C atoms and chains become graphite, so any other fragments can jam the face, and delay that by over 100 K. At 325 °C in r²SCAN+rVV10 the cycles don't settle, but swing, and their mean is given. Such swings need the model's uniform layer, and may not be real.", "rev-vdW-DF2": 100.0, "RPBE": 0.0}, {"member": "Ru(acac)2(CO)2", "note": "With shared crowding, 0 K. The precursor's own deposition leaves 0 K of rev-vdW-DF2's window if its carbon can also become graphite with no barrier. At 350 °C rev-vdW-DF2 favours solid C after Ru(acac)2(CO)2, by 0.90 eV an atom; and RuO2 after N2O, by 0.04 eV an atom. The model keeps such atoms on top, for another dose to remove, so a real film may be less pure, or that solid. The precursor's carbon has no sink in the model's main runs, so any that stays shuts the face, and limits the growth by assumption. A lack of deposition by the precursor alone, or a window's upper end, is therefore no sign that it's stable. Only bare C atoms and chains become graphite, so any other fragments can jam the face, and delay that by over 100 K.", "rev-vdW-DF2": 125.0, "r²SCAN+rVV10": 100.0, "optB88-vdW": 125.0, "RPBE": 0.0}, {"member": "Ru(acac)3", "note": "With shared crowding, 0 K. The precursor's own deposition leaves 0 K of rev-vdW-DF2's window if its carbon can also become graphite with no barrier. At 350 °C rev-vdW-DF2 favours solid C after Ru(acac)3, by 0.81 eV an atom; and RuO2 after N2O, by 0.04 eV an atom. The model keeps such atoms on top, for another dose to remove, so a real film may be less pure, or that solid. The precursor's carbon has no sink in the model's main runs, so any that stays shuts the face, and limits the growth by assumption. A lack of deposition by the precursor alone, or a window's upper end, is therefore no sign that it's stable. Only bare C atoms and chains become graphite, so any other fragments can jam the face, and delay that by over 100 K.", "rev-vdW-DF2": 125.0, "r²SCAN+rVV10": 100.0, "optB88-vdW": 125.0, "RPBE": 0.0}, {"member": "Ru(chd)(CO)3", "note": "With shared crowding, 0 K. The precursor's carbon has no sink in the model's main runs, so any that stays shuts the face, and limits the growth by assumption. A lack of deposition by the precursor alone, or a window's upper end, is therefore no sign that it's stable. In the other limit, if its carbon can also become graphite with no barrier, which may be too easy, the precursor alone first goes on depositing at 100 °C in rev-vdW-DF2. Only bare C atoms and chains become graphite, so any other fragments can jam the face, and delay that by over 100 K. At 50 °C in r²SCAN+rVV10 the cycles don't settle, but swing, and their mean is given. Such swings need the model's uniform layer, and may not be real.", "r²SCAN+rVV10": 0.0, "optB88-vdW": 0.0, "RPBE": 0.0}, {"member": "Ru(cod)(CO)3", "note": "With shared crowding, 0 K. The precursor's own deposition leaves 0 K of rev-vdW-DF2's window if its carbon can also become graphite with no barrier. At 400 °C rev-vdW-DF2 favours solid C after Ru(cod)(CO)3, by 1.14 eV an atom. The model keeps such atoms on top, for another dose to remove, so a real film may be less pure, or that solid. The precursor's carbon has no sink in the model's main runs, so any that stays shuts the face, and limits the growth by assumption. A lack of deposition by the precursor alone, or a window's upper end, is therefore no sign that it's stable. In the other limit, if its carbon can also become graphite with no barrier, which may be too easy, the precursor alone first goes on depositing at 325 °C in rev-vdW-DF2. Only bare C atoms and chains become graphite, so any other fragments can jam the face, and delay that by over 100 K. At 325 to 375 °C in rev-vdW-DF2; 325 °C in r²SCAN+rVV10; 350 to 400 °C in optB88-vdW the cycles don't settle, but swing, and their mean is given. Such swings need the model's uniform layer, and may not be real.", "RPBE": 0.0}, {"member": "Ru(cymene)(chd)", "note": "With shared crowding, 0 K. The precursor's own deposition leaves 0 K of rev-vdW-DF2's window if its carbon can also become graphite with no barrier. At 375 °C rev-vdW-DF2 favours solid C after Ru(cymene)(chd), by 0.66 eV an atom; and RuO2 after N2O, by 0.05 eV an atom. The model keeps such atoms on top, for another dose to remove, so a real film may be less pure, or that solid. The precursor's carbon has no sink in the model's main runs, so any that stays shuts the face, and limits the growth by assumption. A lack of deposition by the precursor alone, or a window's upper end, is therefore no sign that it's stable. In the other limit, if its carbon can also become graphite with no barrier, which may be too easy, the precursor alone first goes on depositing at 250 °C in rev-vdW-DF2. Only bare C atoms and chains become graphite, so any other fragments can jam the face, and delay that by over 100 K.", "rev-vdW-DF2": 100.0, "optB88-vdW": 100.0, "RPBE": 0.0}, {"member": "Ru(cymene)(tmm)", "note": "With shared crowding, 0 K. The precursor's own deposition leaves 0 K of rev-vdW-DF2's window if its carbon can also become graphite with no barrier. At 350 °C rev-vdW-DF2 favours solid C after Ru(cymene)(tmm), by 0.78 eV an atom; and RuO2 after N2O, by 0.03 eV an atom. The model keeps such atoms on top, for another dose to remove, so a real film may be less pure, or that solid. The precursor's carbon has no sink in the model's main runs, so any that stays shuts the face, and limits the growth by assumption. A lack of deposition by the precursor alone, or a window's upper end, is therefore no sign that it's stable. In the other limit, if its carbon can also become graphite with no barrier, which may be too easy, the precursor alone first goes on depositing at 250 °C in rev-vdW-DF2. Only bare C atoms and chains become graphite, so any other fragments can jam the face, and delay that by over 100 K.", "rev-vdW-DF2": 125.0, "optB88-vdW": 100.0, "RPBE": 0.0}, {"member": "Ru(dmbd)(CO)3", "note": "With shared crowding, 0 K. The precursor's own deposition leaves 0 K of rev-vdW-DF2's window if its carbon can also become graphite with no barrier. At 375 °C rev-vdW-DF2 favours solid C after Ru(dmbd)(CO)3, by 0.96 eV an atom; and RuO2 after N2O, by 0.05 eV an atom. The model keeps such atoms on top, for another dose to remove, so a real film may be less pure, or that solid. The precursor's carbon has no sink in the model's main runs, so any that stays shuts the face, and limits the growth by assumption. A lack of deposition by the precursor alone, or a window's upper end, is therefore no sign that it's stable. In the other limit, if its carbon can also become graphite with no barrier, which may be too easy, the precursor alone first goes on depositing at 275 °C in rev-vdW-DF2. Only bare C atoms and chains become graphite, so any other fragments can jam the face, and delay that by over 100 K.", "rev-vdW-DF2": 100.0, "optB88-vdW": 100.0, "RPBE": 0.0}, {"member": "Ru(dmpd)2", "note": "With shared crowding, 0 K. The precursor's own deposition leaves 0 K of rev-vdW-DF2's window if its carbon can also become graphite with no barrier. At 375 °C rev-vdW-DF2 favours solid C after Ru(dmpd)2, by 0.81 eV an atom; and RuO2 after N2O, by 0.05 eV an atom. The model keeps such atoms on top, for another dose to remove, so a real film may be less pure, or that solid. The precursor's carbon has no sink in the model's main runs, so any that stays shuts the face, and limits the growth by assumption. A lack of deposition by the precursor alone, or a window's upper end, is therefore no sign that it's stable. In the other limit, if its carbon can also become graphite with no barrier, which may be too easy, the precursor alone first goes on depositing at 200 °C in rev-vdW-DF2. Only bare C atoms and chains become graphite, so any other fragments can jam the face, and delay that by over 100 K.", "rev-vdW-DF2": 100.0, "optB88-vdW": 100.0, "RPBE": 0.0}, {"member": "Ru(hfac)2(CO)2", "note": "The precursor's carbon has no sink in the model's main runs, so any that stays shuts the face, and limits the growth by assumption. A lack of deposition by the precursor alone, or a window's upper end, is therefore no sign that it's stable. In the other limit, if its carbon can also become graphite with no barrier, which may be too easy, the precursor alone still stops up to 650 °C in rev-vdW-DF2. Other residues, or fragments that don't reach bare C, can still shut the face, so that is no sign of stability either.", "rev-vdW-DF2": 0.0, "r²SCAN+rVV10": 0.0, "optB88-vdW": 0.0, "RPBE": 0.0}, {"member": "Ru(tmm)(CO)3", "note": "With shared crowding, 0 K. The precursor's own deposition leaves 0 K of rev-vdW-DF2's window if its carbon can also become graphite with no barrier. At 350 °C rev-vdW-DF2 favours solid C after Ru(tmm)(CO)3, by 1.00 eV an atom; and RuO2 after N2O, by 0.04 eV an atom. The model keeps such atoms on top, for another dose to remove, so a real film may be less pure, or that solid. The precursor's carbon has no sink in the model's main runs, so any that stays shuts the face, and limits the growth by assumption. A lack of deposition by the precursor alone, or a window's upper end, is therefore no sign that it's stable. In the other limit, if its carbon can also become graphite with no barrier, which may be too easy, the precursor alone first goes on depositing at 300 °C in rev-vdW-DF2. Only bare C atoms and chains become graphite, so any other fragments can jam the face, and delay that by over 100 K.", "rev-vdW-DF2": 100.0, "r²SCAN+rVV10": 100.0, "RPBE": 0.0}, {"member": "Ru3(CO)12", "note": "With shared crowding, 0 K. The precursor's carbon has no sink in the model's main runs, so any that stays shuts the face, and limits the growth by assumption. A lack of deposition by the precursor alone, or a window's upper end, is therefore no sign that it's stable. In the other limit, if its carbon can also become graphite with no barrier, which may be too easy, the precursor alone first goes on depositing at 100 °C in rev-vdW-DF2. Only bare C atoms and chains become graphite, so any other fragments can jam the face, and delay that by over 100 K.", "RPBE": 0.0}, {"member": "RuCp2", "note": "With shared crowding, 0 K. The precursor's own deposition leaves 50 K of rev-vdW-DF2's window if its carbon can also become graphite with no barrier. At 375 °C rev-vdW-DF2 favours solid C after RuCp2, by 0.77 eV an atom; and RuO2 after N2O, by 0.05 eV an atom. The model keeps such atoms on top, for another dose to remove, so a real film may be less pure, or that solid. The precursor's carbon has no sink in the model's main runs, so any that stays shuts the face, and limits the growth by assumption. A lack of deposition by the precursor alone, or a window's upper end, is therefore no sign that it's stable. In the other limit, if its carbon can also become graphite with no barrier, which may be too easy, the precursor alone first goes on depositing at 375 °C in rev-vdW-DF2. Only bare C atoms and chains become graphite, so any other fragments can jam the face, and delay that by over 100 K. At 275 to 325 °C in rev-vdW-DF2; 300 to 350 °C in r²SCAN+rVV10; 300 to 325 °C in optB88-vdW the cycles don't settle, but swing, and their mean is given. Such swings need the model's uniform layer, and may not be real.", "rev-vdW-DF2": 100.0, "RPBE": 0.0}, {"member": "RuH2(PF3)4", "note": "Growth counts as self-limited at 250 °C in optB88-vdW, though it's unlimited at a lower temperature. Only thresholds tell the two apart, so it may still rise in step with the dose.", "rev-vdW-DF2": 0.0, "r²SCAN+rVV10": 0.0, "RPBE": 0.0}, {"member": "[RuCl2(CO)3]2", "note": "The precursor's carbon has no sink in the model's main runs, so any that stays shuts the face, and limits the growth by assumption. A lack of deposition by the precursor alone, or a window's upper end, is therefore no sign that it's stable. In the other limit, if its carbon can also become graphite with no barrier, which may be too easy, the precursor alone first goes on depositing at 300 °C in rev-vdW-DF2. Only bare C atoms and chains become graphite, so any other fragments can jam the face, and delay that by over 100 K. RuCl3 (which is assumed to be as volatile as RuI3) leaves as fast as its vapour pressure in the model allows at 425 to 475 °C in rev-vdW-DF2; 375 to 550 °C in r²SCAN+rVV10; 425 to 525 °C in optB88-vdW. That rate is an upper bound, and the pressure can be several powers of ten off, so any etching, onset or end of growth there is unsure.", "rev-vdW-DF2": 0.0, "r²SCAN+rVV10": 0.0, "optB88-vdW": 0.0, "RPBE": 0.0}]}]}